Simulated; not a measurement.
{"series": "Thermal ALD on Mo(111) with O2", "what_changes": "the metal's precursor", "about": "These values are gathered from the members' own records, and the series may have further members that aren't given here. A pair of members is compared in the methods that have both. The methods disagree on it if two put it in opposite orders, each by more than any stated margin, and it's otherwise too close to tell if one is within that margin. Signs are counted likewise. A percentage is null where the mean size is within the margin. Agreement between methods doesn't show that they're right.", "quantities": [{"quantity": "the lowest temperature at which the film grows, limited or not, in K", "methods_and_checks": ["Our own mean-field simulations of thermal ALD on one face of the film, every 25 °C from 50 to 650 °C, with rate constants from plane-wave DFT: rev-vdW-DF2's structures and vibrations, and each functional's single points. Doses are 10 Pa of the precursor for 2 s and 100 Pa of each co-reactant for 10 s. optB88-vdW is close kin to rev-vdW-DF2, and RPBE has no dispersion, which can give a molecule a false barrier to landing. The model has only the film's own surface and buries free carbon only where a quantity says so, so it can miss the decomposition that ends a real window. It assumes that by-products never return, so that an uphill cycle can run, that a dose of Si or B limits itself, and that just one layer of a compound film can react in a cycle, and mixes freely. It also assumes that H and a co-reactant's own species don't crowd the precursor's, though in DFT's layers they do. Many windows rest on that, so a note gives rev-vdW-DF2's value with shared crowding where it differs. Each cycle has its own list of steps, whose choice can change a carbon-bearing precursor's growth hundreds of times, and decide whether there is any. A full layer can jam, since a step's products need their whole size in it, which can give a false lack of growth. Growth can be very sensitive to those sizes: making one residue 7% smaller cut one cycle's a hundredfold, and giving fragments that differ only in H their own sizes, in place of one, moved some onsets by over 200 K, in several functionals alike. Growth counts as the film's where it's near its composition, the precursor doesn't go on depositing with its residues, and no one foreign solid stays favoured, with over one atom a nm² of its foreign elements on the face, through all the doses (in unlimited growth, the precursor's) of the last cycle, or of most of the last ones where they swing. One usually is after some dose, so a real film may be impure. Growth doesn't count as self-limited where a longer dose of the precursor, or of a co-reactant with Al or Zn, was found to raise the deposit steeply, to several layers. All four functionals put every checked deposition from a halide, a carbonyl or RuO4 too far uphill, by about half of its enthalpy's mean size, so a lack of growth, or etching, may be false even where they agree. This model missed our pass mark against published processes (70% of each outcome right, and temperatures within 50 K, better than guessing their median and 75% in order). So did an earlier version, whose cases guided its changes. It ran at its own doses, on flat faces, and is fitted to no case, but wasn't built blind to any. Growth counted, self-limited or not, at any temperature that the paper tried, unless one foreign solid stayed favoured. The figures are rev-vdW-DF2's. Its new cases are too few for a pass. Of 6 processes that grew the metal, it grew it in 3, but all of those are just old cases with one more dose. In 6 that grew an oxide or a nitride, it grew no metal, but nothing else either. For 7 precursors, its temperatures of decomposition were a mean 219 K from the published ones (42% of the absolute temperature; +162 K with its sign), or 120 K (23%; +40 K) if their carbon can become graphite, against 85 K for guessing their median. Many of the published ones are only upper bounds, and one is disputed. On the old cases, which are no test of the changes, it grew the metal in 19 of the 24 that did (RPBE in 4, and rev-vdW-DF2 in 2 if every adsorbate crowds every other), and wrongly in 3 of the 11 that didn't. It was off by 78 K (16%; +58 K) in 18 lowest reported temperatures of growth, against 47 K for guessing, and by 267 K (50%; +255 K) in 8 of decomposition, or 126 K (24%; +37 K) with graphite, against 86 K. Temperatures outside 50 to 650 °C count as those ends, and without graphite 9 of the 15 precursors didn't decompose below 650 °C. Most of the processes that grew the metal burn the ligands of Ru, Rh or Ir, and none confirms the model's growth from a chloride, or of a silicide or an aluminide. The model also missed our pass mark on published processes for Co, Cu, Ni, Pt, W and four nitrides, with no silicide or aluminide among them. They were listed beforehand, but the model was then changed after runs on closely related cycles, and a few weren't calculated. In rev-vdW-DF2 it grew the metal in 13 of 15 that did (7 if every adsorbate crowds every other, and 4 in RPBE), though two of those were only a Cu precursor's own decomposition. The count stayed at 13 until more of nitrogen's steps were added, which made it 14, but that came after these results had been seen, so the gain is no test. It grew the metal in just 2 of 12 more that had been set aside as poorer tests. It grew a conducting nitride in 2 of 10 that did, and only from 450 °C. Of 28 that gave an oxide, another nitride or nothing, it wrongly grew the conductor in 11 (4 with that crowding), and nothing in 14. With O₂ or O₃ as the only co-reactant, all 12 processes of Co, Cu, Ni and W really gave oxides, but it gave the metal in 7. It was off by a mean 122 K (23% of the absolute temperature; +89 K with its sign) in 11 lowest reported temperatures of growth, most of all on the nitrides, against 79 K for guessing their median. In 11 temperatures of decomposition, many only bounds and none on Cu or Ni, it was off by 264 K (51%; +264 K), or 135 K (26%; +84 K) with graphite, against 66 K. Those figures count as 650 °C the 2 that didn't grow below that, and the 7 that didn't decompose (1 with graphite)."], "members": [{"member": "Mo((CH3)3CN)2(N(CH3)2)2", "note": "None up to 923 K in RPBE. With shared crowding, none. At 425 °C rev-vdW-DF2 favours solid MoC after Mo((CH3)3CN)2(N(CH3)2)2, by 0.26 eV an atom; and MoO2 after O2, by 1.49 eV an atom. The model keeps such atoms on top, for another dose to remove, so a real film may be less pure, or that solid. With O2 or O3 alone, all 12 checked published processes of Co, Cu, Ni and W gave oxides, which can't grow in these cycles, so the growth of metallic Mo is probably false. The precursor's carbon has no sink in the model's main runs, so any that stays shuts the face, and limits the growth by assumption. A lack of deposition by the precursor alone, or a window's upper end, is therefore no sign that it's stable. In the other limit, if its carbon can also become graphite with no barrier, which may be too easy, the precursor alone first goes on depositing at 225 °C in rev-vdW-DF2. Only bare C atoms and chains become graphite, so any other fragments can jam the face, and delay that by over 100 K. MoO3 leaves as fast as its vapour pressure in the model allows at 625 to 650 °C in rev-vdW-DF2; 350 °C in RPBE. That rate is an upper bound, and the pressure can be several powers of ten off, so any etching, onset or end of growth there is unsure. Up to 400 °C the film is etched as MoO3 in only some functionals (350 °C in RPBE), so that may be their error. At 350 °C that gas's vapour pressure is about 1e-16 Pa in rev-vdW-DF2, 1e-20 Pa in r²SCAN+rVV10, 1e-17 Pa in optB88-vdW and 1e-5 Pa in RPBE. Near or below the simulated amounts of O*, DFT's layers rebuild the face or react, so their saturation is unsure, and a real face may go on reacting.", "rev-vdW-DF2": 698.0, "r²SCAN+rVV10": 748.0, "optB88-vdW": 698.0}, {"member": "Mo(C6H6)2", "note": "None up to 923 K in RPBE. With shared crowding, none. The cycles already deposit from 523 K in rev-vdW-DF2 (solid MoO2), 573 K in r²SCAN+rVV10 (solid MoO2) and 548 K in optB88-vdW (solid MoO2), and only the favouring of that solid keeps this from counting. How much of it would form wasn't calculated. At 350 °C rev-vdW-DF2 favours solid C after Mo(C6H6)2, by 0.58 eV an atom; and MoO2 after O2, by 1.55 eV an atom. The model keeps such atoms on top, for another dose to remove, so a real film may be less pure, or that solid. With O2 or O3 alone, all 12 checked published processes of Co, Cu, Ni and W gave oxides, which can't grow in these cycles, so the growth of metallic Mo is probably false. The precursor's carbon has no sink in the model's main runs, so any that stays shuts the face, and limits the growth by assumption. A lack of deposition by the precursor alone, or a window's upper end, is therefore no sign that it's stable. In the other limit, if its carbon can also become graphite with no barrier, which may be too easy, the precursor alone first goes on depositing at 250 °C in rev-vdW-DF2. Only bare C atoms and chains become graphite, so any other fragments can jam the face, and delay that by over 100 K. MoO3 leaves as fast as its vapour pressure in the model allows at 625 to 650 °C in rev-vdW-DF2; 350 °C in RPBE. That rate is an upper bound, and the pressure can be several powers of ten off, so any etching, onset or end of growth there is unsure. Up to 400 °C the film is etched as MoO3 in only some functionals (350 °C in RPBE), so that may be their error. At 350 °C that gas's vapour pressure is about 1e-16 Pa in rev-vdW-DF2, 1e-20 Pa in r²SCAN+rVV10, 1e-17 Pa in optB88-vdW and 1e-5 Pa in RPBE. Near or below the simulated amounts of O*, DFT's layers rebuild the face or react, so their saturation is unsure, and a real face may go on reacting.", "rev-vdW-DF2": 573.0, "r²SCAN+rVV10": 623.0, "optB88-vdW": 623.0}, {"member": "Mo(CH2CHCH2)Cp(CO)2", "note": "With shared crowding, none. The cycles already deposit from 598 K in r²SCAN+rVV10 (solid MoO2) and 548 K in optB88-vdW (solid MoO2), and only the favouring of that solid keeps this from counting. How much of it would form wasn't calculated. At 350 °C rev-vdW-DF2 favours solid C after Mo(CH2CHCH2)Cp(CO)2, by 0.54 eV an atom; and MoO2 after O2, by 1.55 eV an atom. The model keeps such atoms on top, for another dose to remove, so a real film may be less pure, or that solid. With O2 or O3 alone, all 12 checked published processes of Co, Cu, Ni and W gave oxides, which can't grow in these cycles, so the growth of metallic Mo is probably false. As the precursor lands, a ligand already lets go of much of its hold on the metal, so its binding includes that, and its first barriers aren't those of the whole molecule. Whether a search finds such a form is partly chance, and can make similar precursors' binding differ by over 2 eV. The precursor's carbon has no sink in the model's main runs, so any that stays shuts the face, and limits the growth by assumption. A lack of deposition by the precursor alone, or a window's upper end, is therefore no sign that it's stable. In the other limit, if its carbon can also become graphite with no barrier, which may be too easy, the precursor alone first goes on depositing at 150 °C in rev-vdW-DF2. Only bare C atoms and chains become graphite, so any other fragments can jam the face, and delay that by over 100 K. MoO3 leaves as fast as its vapour pressure in the model allows at 625 to 650 °C in rev-vdW-DF2; 300 to 375 °C in RPBE. That rate is an upper bound, and the pressure can be several powers of ten off, so any etching, onset or end of growth there is unsure. Up to 400 °C the film is etched as MoO3 in only some functionals (375 to 400 °C in RPBE), so that may be their error. At 375 °C that gas's vapour pressure is about 1e-15 Pa in rev-vdW-DF2, 1e-18 Pa in r²SCAN+rVV10, 1e-16 Pa in optB88-vdW and 1e-4 Pa in RPBE. Near or below the simulated amounts of O*, DFT's layers rebuild the face or react, so their saturation is unsure, and a real face may go on reacting.", "rev-vdW-DF2": 573.0, "r²SCAN+rVV10": 623.0, "optB88-vdW": 623.0, "RPBE": 573.0}, {"member": "Mo(CO)6", "note": "None up to 923 K in rev-vdW-DF2, r²SCAN+rVV10, optB88-vdW and RPBE. How much of it would form wasn't calculated. With O2 or O3 alone, all 12 checked published processes of Co, Cu, Ni and W gave oxides, which can't grow in these cycles, so the growth of metallic Mo is probably false. At 175 to 200 °C in RPBE the deposit rises in step with the precursor's dose, though the precursor alone deposits almost nothing. That run has only the shared steps, and may crowd the precursor's own O, N or Si differently, so either result may be false. The precursor's carbon has no sink in the model's main runs, so any that stays shuts the face, and limits the growth by assumption. A lack of deposition by the precursor alone, or a window's upper end, is therefore no sign that it's stable. In the other limit, if its carbon can also become graphite with no barrier, which may be too easy, the precursor alone first goes on depositing at 100 °C in rev-vdW-DF2. Only bare C atoms and chains become graphite, so any other fragments can jam the face, and delay that by over 100 K. In r²SCAN+rVV10 the equations couldn't be integrated at some temperatures up to 400 °C, which count as giving no growth. MoO3 leaves as fast as its vapour pressure in the model allows at 625 to 650 °C in rev-vdW-DF2; 300 to 375 °C in RPBE. That rate is an upper bound, and the pressure can be several powers of ten off, so any etching, onset or end of growth there is unsure. Near or below the simulated amounts of O*, DFT's layers rebuild the face or react, so their saturation is unsure, and a real face may go on reacting."}, {"member": "Mo(N(CH3)2)4", "note": "None up to 923 K in RPBE. With shared crowding, none. The cycles already deposit from 573 K in rev-vdW-DF2 (solid MoO2), 623 K in r²SCAN+rVV10 (solid MoO2) and 598 K in optB88-vdW (solid MoO2), and only the favouring of that solid keeps this from counting. How much of it would form wasn't calculated. At 375 °C rev-vdW-DF2 favours solid MoC after Mo(N(CH3)2)4, by 0.30 eV an atom; and MoO2 after O2, by 1.53 eV an atom. The model keeps such atoms on top, for another dose to remove, so a real film may be less pure, or that solid. With O2 or O3 alone, all 12 checked published processes of Co, Cu, Ni and W gave oxides, which can't grow in these cycles, so the growth of metallic Mo is probably false. The precursor's carbon has no sink in the model's main runs, so any that stays shuts the face, and limits the growth by assumption. A lack of deposition by the precursor alone, or a window's upper end, is therefore no sign that it's stable. In the other limit, if its carbon can also become graphite with no barrier, which may be too easy, the precursor alone first goes on depositing at 225 °C in rev-vdW-DF2. Only bare C atoms and chains become graphite, so any other fragments can jam the face, and delay that by over 100 K. MoO3 leaves as fast as its vapour pressure in the model allows at 625 to 650 °C in rev-vdW-DF2; 350 to 375 °C in RPBE. That rate is an upper bound, and the pressure can be several powers of ten off, so any etching, onset or end of growth there is unsure. Up to 400 °C the film is etched as MoO3 in only some functionals (350 to 400 °C in RPBE), so that may be their error. At 350 °C that gas's vapour pressure is about 1e-16 Pa in rev-vdW-DF2, 1e-20 Pa in r²SCAN+rVV10, 1e-17 Pa in optB88-vdW and 1e-5 Pa in RPBE. Near or below the simulated amounts of N* and O*, DFT's layers rebuild the face or react, so their saturation is unsure, and a real face may go on reacting.", "rev-vdW-DF2": 623.0, "r²SCAN+rVV10": 673.0, "optB88-vdW": 648.0}, {"member": "Mo(PhEt)2", "note": "None up to 923 K in RPBE. With shared crowding, none. The cycles already deposit from 548 K in rev-vdW-DF2 (solid MoO2), 573 K in r²SCAN+rVV10 (solid MoO2) and 548 K in optB88-vdW (solid MoO2), and only the favouring of that solid keeps this from counting. How much of it would form wasn't calculated. At 375 °C rev-vdW-DF2 favours solid MoC after Mo(PhEt)2, by 0.31 eV an atom; and MoO2 after O2, by 1.53 eV an atom. The model keeps such atoms on top, for another dose to remove, so a real film may be less pure, or that solid. With O2 or O3 alone, all 12 checked published processes of Co, Cu, Ni and W gave oxides, which can't grow in these cycles, so the growth of metallic Mo is probably false. At 275 °C in rev-vdW-DF2; 275 °C in optB88-vdW the deposit rises in step with the precursor's dose, though the precursor alone deposits almost nothing. That run has only the shared steps, and may crowd the precursor's own O, N or Si differently, so either result may be false. As the precursor lands, a ligand already lets go of much of its hold on the metal, so its binding includes that, and its first barriers aren't those of the whole molecule. Whether a search finds such a form is partly chance, and can make similar precursors' binding differ by over 2 eV. The precursor's carbon has no sink in the model's main runs, so any that stays shuts the face, and limits the growth by assumption. A lack of deposition by the precursor alone, or a window's upper end, is therefore no sign that it's stable. In the other limit, if its carbon can also become graphite with no barrier, which may be too easy, the precursor alone first goes on depositing at 50 °C in rev-vdW-DF2. Only bare C atoms and chains become graphite, so any other fragments can jam the face, and delay that by over 100 K. MoO3 leaves as fast as its vapour pressure in the model allows at 625 to 650 °C in rev-vdW-DF2; 350 °C in RPBE. That rate is an upper bound, and the pressure can be several powers of ten off, so any etching, onset or end of growth there is unsure. Growth counts as self-limited at 375 to 525 °C in rev-vdW-DF2; 375 to 575 °C in r²SCAN+rVV10; 400 to 525 °C in optB88-vdW, though it's unlimited at a lower temperature. Only thresholds tell the two apart, so it may still rise in step with the dose. Up to 400 °C the film is etched as MoO3 in only some functionals (350 °C in RPBE), so that may be their error. At 350 °C that gas's vapour pressure is about 1e-16 Pa in rev-vdW-DF2, 1e-20 Pa in r²SCAN+rVV10, 1e-17 Pa in optB88-vdW and 1e-5 Pa in RPBE. Near or below the simulated amounts of O*, DFT's layers rebuild the face or react, so their saturation is unsure, and a real face may go on reacting.", "rev-vdW-DF2": 623.0, "r²SCAN+rVV10": 648.0, "optB88-vdW": 673.0}, {"member": "MoCl4", "note": "None up to 923 K in rev-vdW-DF2, r²SCAN+rVV10, optB88-vdW and RPBE. MoO3 leaves as fast as its vapour pressure in the model allows at 650 °C in rev-vdW-DF2; 350 °C in RPBE. That rate is an upper bound, and the pressure can be several powers of ten off, so any etching, onset or end of growth there is unsure. Up to 400 °C the film is etched as MoO3 in only some functionals (350 °C in RPBE), so that may be their error. At 350 °C that gas's vapour pressure is about 1e-16 Pa in rev-vdW-DF2, 1e-20 Pa in r²SCAN+rVV10, 1e-17 Pa in optB88-vdW and 1e-5 Pa in RPBE. Near or below the simulated amounts of O*, DFT's layers rebuild the face or react, so their saturation is unsure, and a real face may go on reacting."}, {"member": "MoCl5", "note": "None up to 923 K in rev-vdW-DF2, r²SCAN+rVV10, optB88-vdW and RPBE. MoO3 leaves as fast as its vapour pressure in the model allows at 650 °C in rev-vdW-DF2; 350 °C in RPBE. That rate is an upper bound, and the pressure can be several powers of ten off, so any etching, onset or end of growth there is unsure. Up to 400 °C the film is etched as MoO3 in only some functionals (350 °C in RPBE), so that may be their error. At 350 °C that gas's vapour pressure is about 1e-16 Pa in rev-vdW-DF2, 1e-20 Pa in r²SCAN+rVV10, 1e-17 Pa in optB88-vdW and 1e-5 Pa in RPBE. Near or below the simulated amounts of O*, DFT's layers rebuild the face or react, so their saturation is unsure, and a real face may go on reacting."}, {"member": "MoCp(CO)2(NO)", "note": "With shared crowding, none. The cycles already deposit from 573 K in rev-vdW-DF2 (solid MoO2), 573 K in r²SCAN+rVV10 (solid MoO2), 573 K in optB88-vdW (solid MoO2) and 623 K in RPBE (solid Mo4O11), and only the favouring of that solid keeps this from counting. How much of it would form wasn't calculated. At 375 °C rev-vdW-DF2 favours solid C after MoCp(CO)2(NO), by 0.74 eV an atom; and MoO2 after O2, by 1.53 eV an atom. The model keeps such atoms on top, for another dose to remove, so a real film may be less pure, or that solid. With O2 or O3 alone, all 12 checked published processes of Co, Cu, Ni and W gave oxides, which can't grow in these cycles, so the growth of metallic Mo is probably false. As the precursor lands, a ligand already lets go of much of its hold on the metal, so its binding includes that, and its first barriers aren't those of the whole molecule. Whether a search finds such a form is partly chance, and can make similar precursors' binding differ by over 2 eV. The precursor's carbon has no sink in the model's main runs, so any that stays shuts the face, and limits the growth by assumption. A lack of deposition by the precursor alone, or a window's upper end, is therefore no sign that it's stable. In the other limit, if its carbon can also become graphite with no barrier, which may be too easy, the precursor alone first goes on depositing at 300 °C in rev-vdW-DF2. Only bare C atoms and chains become graphite, so any other fragments can jam the face, and delay that by over 100 K. MoO3 leaves as fast as its vapour pressure in the model allows at 625 to 650 °C in rev-vdW-DF2; 350 to 375 °C in RPBE. That rate is an upper bound, and the pressure can be several powers of ten off, so any etching, onset or end of growth there is unsure. Up to 400 °C the film is etched as MoO3 in only some functionals (375 °C in RPBE), so that may be their error. At 375 °C that gas's vapour pressure is about 1e-15 Pa in rev-vdW-DF2, 1e-18 Pa in r²SCAN+rVV10, 1e-16 Pa in optB88-vdW and 1e-4 Pa in RPBE. Near or below the simulated amounts of O*, DFT's layers rebuild the face or react, so their saturation is unsure, and a real face may go on reacting.", "rev-vdW-DF2": 598.0, "r²SCAN+rVV10": 648.0, "optB88-vdW": 623.0, "RPBE": 698.0}, {"member": "MoH2Cp2", "note": "None up to 923 K in RPBE. With shared crowding, none. The cycles already deposit from 548 K in r²SCAN+rVV10 (solid MoO2) and 548 K in optB88-vdW (solid MoO2), and only the favouring of that solid keeps this from counting. How much of it would form wasn't calculated. At 350 °C rev-vdW-DF2 favours solid C after MoH2Cp2, by 0.59 eV an atom; and MoO2 after O2, by 1.55 eV an atom. The model keeps such atoms on top, for another dose to remove, so a real film may be less pure, or that solid. With O2 or O3 alone, all 12 checked published processes of Co, Cu, Ni and W gave oxides, which can't grow in these cycles, so the growth of metallic Mo is probably false. As the precursor lands, a ligand already lets go of much of its hold on the metal, so its binding includes that, and its first barriers aren't those of the whole molecule. Whether a search finds such a form is partly chance, and can make similar precursors' binding differ by over 2 eV. The precursor's carbon has no sink in the model's main runs, so any that stays shuts the face, and limits the growth by assumption. A lack of deposition by the precursor alone, or a window's upper end, is therefore no sign that it's stable. In the other limit, if its carbon can also become graphite with no barrier, which may be too easy, the precursor alone first goes on depositing at 125 °C in rev-vdW-DF2. Only bare C atoms and chains become graphite, so any other fragments can jam the face, and delay that by over 100 K. MoO3 leaves as fast as its vapour pressure in the model allows at 625 to 650 °C in rev-vdW-DF2; 350 to 375 °C in RPBE. That rate is an upper bound, and the pressure can be several powers of ten off, so any etching, onset or end of growth there is unsure. Up to 400 °C the film is etched as MoO3 in only some functionals (350 to 400 °C in RPBE), so that may be their error. At 350 °C that gas's vapour pressure is about 1e-16 Pa in rev-vdW-DF2, 1e-20 Pa in r²SCAN+rVV10, 1e-17 Pa in optB88-vdW and 1e-5 Pa in RPBE. Near or below the simulated amounts of O*, DFT's layers rebuild the face or react, so their saturation is unsure, and a real face may go on reacting.", "rev-vdW-DF2": 573.0, "r²SCAN+rVV10": 623.0, "optB88-vdW": 598.0}, {"member": "MoO2(acac)2", "note": "None up to 923 K in rev-vdW-DF2, r²SCAN+rVV10, optB88-vdW and RPBE. The cycles already deposit from 773 K in rev-vdW-DF2 (solid MoC), 823 K in r²SCAN+rVV10 (solid C), 798 K in optB88-vdW (solid C) and 748 K in RPBE (solid Mo2C), and only the favouring of that solid keeps this from counting. How much of it would form wasn't calculated. With O2 or O3 alone, all 12 checked published processes of Co, Cu, Ni and W gave oxides, which can't grow in these cycles, so the growth of metallic Mo is probably false. As the precursor lands, a ligand already lets go of much of its hold on the metal, so its binding includes that, and its first barriers aren't those of the whole molecule. Whether a search finds such a form is partly chance, and can make similar precursors' binding differ by over 2 eV. The precursor's carbon has no sink in the model's main runs, so any that stays shuts the face, and limits the growth by assumption. A lack of deposition by the precursor alone, or a window's upper end, is therefore no sign that it's stable. In the other limit, if its carbon can also become graphite with no barrier, which may be too easy, the precursor alone first goes on depositing at 475 °C in rev-vdW-DF2. Only bare C atoms and chains become graphite, so any other fragments can jam the face, and delay that by over 100 K. MoO2 or MoO3 leaves as fast as its vapour pressure in the model allows at 650 °C in rev-vdW-DF2; 350 to 375 and 625 to 650 °C in RPBE. That rate is an upper bound, and the pressure can be several powers of ten off, so any etching, onset or end of growth there is unsure. Up to 400 °C the film is etched as MoO3 in only some functionals (350 to 400 °C in RPBE), so that may be their error. At 350 °C that gas's vapour pressure is about 1e-16 Pa in rev-vdW-DF2, 1e-20 Pa in r²SCAN+rVV10, 1e-17 Pa in optB88-vdW and 1e-5 Pa in RPBE. Near or below the simulated amounts of O*, DFT's layers rebuild the face or react, so their saturation is unsure, and a real face may go on reacting."}, {"member": "MoO2Br2", "note": "None up to 923 K in rev-vdW-DF2, r²SCAN+rVV10, optB88-vdW and RPBE. MoO2 or MoO2Br or MoO3 leaves as fast as its vapour pressure in the model allows at 625 to 650 °C in rev-vdW-DF2; 525 to 550 °C in r²SCAN+rVV10; 500 to 525 °C in optB88-vdW; 350 to 375 and 625 to 650 °C in RPBE. That rate is an upper bound, and the pressure can be several powers of ten off, so any etching, onset or end of growth there is unsure. Up to 400 °C the film is etched as MoO3 in only some functionals (350 to 400 °C in RPBE), so that may be their error. At 350 °C that gas's vapour pressure is about 1e-16 Pa in rev-vdW-DF2, 1e-20 Pa in r²SCAN+rVV10, 1e-17 Pa in optB88-vdW and 1e-5 Pa in RPBE. In rev-vdW-DF2 at 300 to 650 °C the cycles leave over 1.5 units of adsorbed oxide on each nm². Its crowding is from DFT's layers, which from 5 or 6 units a nm² are two storeys of linked oxide, so a real face may go on oxidising. Those curves are unsure among O*, and any oxyhalides keep their footprints. Near or below the simulated amounts of O*, DFT's layers rebuild the face or react, so their saturation is unsure, and a real face may go on reacting."}, {"member": "MoO2Cl2", "note": "None up to 923 K in rev-vdW-DF2, r²SCAN+rVV10, optB88-vdW and RPBE. MoO2 or MoO2Cl or MoO3 leaves as fast as its vapour pressure in the model allows at 625 to 650 °C in rev-vdW-DF2; 500 °C in r²SCAN+rVV10; 350 to 375 and 625 to 650 °C in RPBE. That rate is an upper bound, and the pressure can be several powers of ten off, so any etching, onset or end of growth there is unsure. Up to 400 °C the film is etched as MoO3 in only some functionals (350 to 400 °C in RPBE), so that may be their error. At 350 °C that gas's vapour pressure is about 1e-16 Pa in rev-vdW-DF2, 1e-20 Pa in r²SCAN+rVV10, 1e-17 Pa in optB88-vdW and 1e-5 Pa in RPBE. In rev-vdW-DF2 at 275 to 300 and 375 to 650 °C the cycles leave over 1.5 units of adsorbed oxide on each nm². Its crowding is from DFT's layers, which from 5 or 6 units a nm² are two storeys of linked oxide, so a real face may go on oxidising. Those curves are unsure among O*, and any oxyhalides keep their footprints. Near or below the simulated amounts of O*, DFT's layers rebuild the face or react, so their saturation is unsure, and a real face may go on reacting."}, {"member": "MoO2I2", "note": "None up to 923 K in rev-vdW-DF2, r²SCAN+rVV10, optB88-vdW and RPBE. MoO2 or MoO2I or MoO3 leaves as fast as its vapour pressure in the model allows at 550 and 625 to 650 °C in rev-vdW-DF2; 550 to 650 °C in optB88-vdW; 350 to 375 and 625 to 650 °C in RPBE. That rate is an upper bound, and the pressure can be several powers of ten off, so any etching, onset or end of growth there is unsure. In rev-vdW-DF2 MoO2I2's dose is over 10,000 times its vapour pressure at 50 to 75 °C, so it would probably just condense there. The model doesn't let it, so any growth there may be false. Up to 400 °C the film is etched as MoO3 in only some functionals (350 to 400 °C in RPBE), so that may be their error. At 350 °C that gas's vapour pressure is about 1e-16 Pa in rev-vdW-DF2, 1e-20 Pa in r²SCAN+rVV10, 1e-17 Pa in optB88-vdW and 1e-5 Pa in RPBE. In rev-vdW-DF2 at 325 to 650 °C the cycles leave over 1.5 units of adsorbed oxide on each nm². Its crowding is from DFT's layers, which from 5 or 6 units a nm² are two storeys of linked oxide, so a real face may go on oxidising. Those curves are unsure among O*, and any oxyhalides keep their footprints. Near or below the simulated amounts of O*, DFT's layers rebuild the face or react, so their saturation is unsure, and a real face may go on reacting."}, {"member": "MoOCl4", "note": "None up to 923 K in rev-vdW-DF2, r²SCAN+rVV10, optB88-vdW and RPBE. MoO2 or MoO3 leaves as fast as its vapour pressure in the model allows at 625 to 650 °C in rev-vdW-DF2; 350 to 375 and 625 to 650 °C in RPBE. That rate is an upper bound, and the pressure can be several powers of ten off, so any etching, onset or end of growth there is unsure. At 375 °C in RPBE the cycles don't settle, but swing, and their mean is given. Such swings need the model's uniform layer, and may not be real. Up to 400 °C the film is etched as MoO3 in only some functionals (350 °C in RPBE), so that may be their error. At 350 °C that gas's vapour pressure is about 1e-16 Pa in rev-vdW-DF2, 1e-20 Pa in r²SCAN+rVV10, 1e-17 Pa in optB88-vdW and 1e-5 Pa in RPBE. Up to 400 °C the film is etched as MoCl4 in only some functionals (375 to 400 °C in RPBE), so that may be their error. In rev-vdW-DF2 at 400 to 650 °C the cycles leave over 1.5 units of adsorbed oxide on each nm². Its crowding is from DFT's layers, which from 5 or 6 units a nm² are two storeys of linked oxide, so a real face may go on oxidising. Those curves are unsure among O*, and any oxyhalides keep their footprints. Near or below the simulated amounts of O*, DFT's layers rebuild the face or react, so their saturation is unsure, and a real face may go on reacting."}], "agreement": {"margin": 25.0, "all methods but RPBE": {"on_each_member's_sign": {"agree": 7, "disagree": 0}, "on_each_pair's_order": {"agree": 6, "disagree": 0, "too_close_to_tell": 15}}, "all methods": {"on_each_member's_sign": {"agree": 7, "disagree": 0}, "on_each_pair's_order": {"agree": 6, "disagree": 0, "too_close_to_tell": 15}}, "r²SCAN+rVV10 against rev-vdW-DF2": {"on_each_member's_sign": {"agree": 7, "disagree": 0}, "on_each_pair's_order": {"agree": 9, "disagree": 0, "too_close_to_tell": 12}, "mean_difference": 46.4, "mean_absolute_difference_as_percent_of_the_mean_size": 7.6, "mean_absolute_difference_in_changes_between_members_as_percent_of_their_mean_size": 14.3}, "optB88-vdW against rev-vdW-DF2": {"on_each_member's_sign": {"agree": 7, "disagree": 0}, "on_each_pair's_order": {"agree": 9, "disagree": 0, "too_close_to_tell": 12}, "mean_difference": 32.1, "mean_absolute_difference_as_percent_of_the_mean_size": 5.3, "mean_absolute_difference_in_changes_between_members_as_percent_of_their_mean_size": 42.9}, "RPBE against rev-vdW-DF2": {"on_each_member's_sign": {"agree": 2, "disagree": 0}, "on_each_pair's_order": {"agree": 0, "disagree": 0, "too_close_to_tell": 1}, "mean_absolute_difference_as_percent_of_the_mean_size": 8.5, "mean_absolute_difference_in_changes_between_members_as_percent_of_their_mean_size": null}}}, {"quantity": "the lowest temperature at which the precursor by itself goes on depositing its metal, or a carbide, nitride, oxide or phosphide of it, in K", "methods_and_checks": ["Our own mean-field simulations of thermal ALD on one face of the film, every 25 °C from 50 to 650 °C, with rate constants from plane-wave DFT: rev-vdW-DF2's structures and vibrations, and each functional's single points. Doses are 10 Pa of the precursor for 2 s and 100 Pa of each co-reactant for 10 s. optB88-vdW is close kin to rev-vdW-DF2, and RPBE has no dispersion, which can give a molecule a false barrier to landing. The model has only the film's own surface and buries free carbon only where a quantity says so, so it can miss the decomposition that ends a real window. It assumes that by-products never return, so that an uphill cycle can run, that a dose of Si or B limits itself, and that just one layer of a compound film can react in a cycle, and mixes freely. It also assumes that H and a co-reactant's own species don't crowd the precursor's, though in DFT's layers they do. Many windows rest on that, so a note gives rev-vdW-DF2's value with shared crowding where it differs. Each cycle has its own list of steps, whose choice can change a carbon-bearing precursor's growth hundreds of times, and decide whether there is any. A full layer can jam, since a step's products need their whole size in it, which can give a false lack of growth. Growth can be very sensitive to those sizes: making one residue 7% smaller cut one cycle's a hundredfold, and giving fragments that differ only in H their own sizes, in place of one, moved some onsets by over 200 K, in several functionals alike. Growth counts as the film's where it's near its composition, the precursor doesn't go on depositing with its residues, and no one foreign solid stays favoured, with over one atom a nm² of its foreign elements on the face, through all the doses (in unlimited growth, the precursor's) of the last cycle, or of most of the last ones where they swing. One usually is after some dose, so a real film may be impure. Growth doesn't count as self-limited where a longer dose of the precursor, or of a co-reactant with Al or Zn, was found to raise the deposit steeply, to several layers. All four functionals put every checked deposition from a halide, a carbonyl or RuO4 too far uphill, by about half of its enthalpy's mean size, so a lack of growth, or etching, may be false even where they agree. This model missed our pass mark against published processes (70% of each outcome right, and temperatures within 50 K, better than guessing their median and 75% in order). So did an earlier version, whose cases guided its changes. It ran at its own doses, on flat faces, and is fitted to no case, but wasn't built blind to any. Growth counted, self-limited or not, at any temperature that the paper tried, unless one foreign solid stayed favoured. The figures are rev-vdW-DF2's. Its new cases are too few for a pass. Of 6 processes that grew the metal, it grew it in 3, but all of those are just old cases with one more dose. In 6 that grew an oxide or a nitride, it grew no metal, but nothing else either. For 7 precursors, its temperatures of decomposition were a mean 219 K from the published ones (42% of the absolute temperature; +162 K with its sign), or 120 K (23%; +40 K) if their carbon can become graphite, against 85 K for guessing their median. Many of the published ones are only upper bounds, and one is disputed. On the old cases, which are no test of the changes, it grew the metal in 19 of the 24 that did (RPBE in 4, and rev-vdW-DF2 in 2 if every adsorbate crowds every other), and wrongly in 3 of the 11 that didn't. It was off by 78 K (16%; +58 K) in 18 lowest reported temperatures of growth, against 47 K for guessing, and by 267 K (50%; +255 K) in 8 of decomposition, or 126 K (24%; +37 K) with graphite, against 86 K. Temperatures outside 50 to 650 °C count as those ends, and without graphite 9 of the 15 precursors didn't decompose below 650 °C. Most of the processes that grew the metal burn the ligands of Ru, Rh or Ir, and none confirms the model's growth from a chloride, or of a silicide or an aluminide. The model also missed our pass mark on published processes for Co, Cu, Ni, Pt, W and four nitrides, with no silicide or aluminide among them. They were listed beforehand, but the model was then changed after runs on closely related cycles, and a few weren't calculated. In rev-vdW-DF2 it grew the metal in 13 of 15 that did (7 if every adsorbate crowds every other, and 4 in RPBE), though two of those were only a Cu precursor's own decomposition. The count stayed at 13 until more of nitrogen's steps were added, which made it 14, but that came after these results had been seen, so the gain is no test. It grew the metal in just 2 of 12 more that had been set aside as poorer tests. It grew a conducting nitride in 2 of 10 that did, and only from 450 °C. Of 28 that gave an oxide, another nitride or nothing, it wrongly grew the conductor in 11 (4 with that crowding), and nothing in 14. With O₂ or O₃ as the only co-reactant, all 12 processes of Co, Cu, Ni and W really gave oxides, but it gave the metal in 7. It was off by a mean 122 K (23% of the absolute temperature; +89 K with its sign) in 11 lowest reported temperatures of growth, most of all on the nitrides, against 79 K for guessing their median. In 11 temperatures of decomposition, many only bounds and none on Cu or Ni, it was off by 264 K (51%; +264 K), or 135 K (26%; +84 K) with graphite, against 66 K. Those figures count as 650 °C the 2 that didn't grow below that, and the 7 that didn't decompose (1 with graphite)."], "members": [{"member": "Mo((CH3)3CN)2(N(CH3)2)2", "note": "No temperature can be given in rev-vdW-DF2, r²SCAN+rVV10, optB88-vdW and RPBE. With shared crowding, 498 K. The precursor's carbon has no sink in the model's main runs, so any that stays shuts the face, and limits the growth by assumption. A lack of deposition by the precursor alone, or a window's upper end, is therefore no sign that it's stable. In the other limit, if its carbon can also become graphite with no barrier, which may be too easy, the precursor alone first goes on depositing at 225 °C in rev-vdW-DF2. Only bare C atoms and chains become graphite, so any other fragments can jam the face, and delay that by over 100 K."}, {"member": "Mo(C6H6)2", "note": "No temperature can be given in rev-vdW-DF2, r²SCAN+rVV10, optB88-vdW and RPBE. The precursor's carbon has no sink in the model's main runs, so any that stays shuts the face, and limits the growth by assumption. A lack of deposition by the precursor alone, or a window's upper end, is therefore no sign that it's stable. In the other limit, if its carbon can also become graphite with no barrier, which may be too easy, the precursor alone first goes on depositing at 250 °C in rev-vdW-DF2. Only bare C atoms and chains become graphite, so any other fragments can jam the face, and delay that by over 100 K."}, {"member": "Mo(CH2CHCH2)Cp(CO)2", "note": "No temperature can be given in rev-vdW-DF2, r²SCAN+rVV10, optB88-vdW and RPBE. As the precursor lands, a ligand already lets go of much of its hold on the metal, so its binding includes that, and its first barriers aren't those of the whole molecule. Whether a search finds such a form is partly chance, and can make similar precursors' binding differ by over 2 eV. The precursor's carbon has no sink in the model's main runs, so any that stays shuts the face, and limits the growth by assumption. A lack of deposition by the precursor alone, or a window's upper end, is therefore no sign that it's stable. In the other limit, if its carbon can also become graphite with no barrier, which may be too easy, the precursor alone first goes on depositing at 150 °C in rev-vdW-DF2. Only bare C atoms and chains become graphite, so any other fragments can jam the face, and delay that by over 100 K. Near or below the simulated amounts of O*, DFT's layers rebuild the face or react, so their saturation is unsure, and a real face may go on reacting."}, {"member": "Mo(CO)6", "note": "At 175 to 200 °C in RPBE the deposit rises in step with the precursor's dose, though the precursor alone deposits almost nothing. That run has only the shared steps, and may crowd the precursor's own O, N or Si differently, so either result may be false. The precursor's carbon has no sink in the model's main runs, so any that stays shuts the face, and limits the growth by assumption. A lack of deposition by the precursor alone, or a window's upper end, is therefore no sign that it's stable. In the other limit, if its carbon can also become graphite with no barrier, which may be too easy, the precursor alone first goes on depositing at 100 °C in rev-vdW-DF2. Only bare C atoms and chains become graphite, so any other fragments can jam the face, and delay that by over 100 K. In r²SCAN+rVV10 the equations couldn't be integrated at some temperatures up to 400 °C, which count as giving no growth. Near or below the simulated amounts of O*, DFT's layers rebuild the face or react, so their saturation is unsure, and a real face may go on reacting.", "rev-vdW-DF2": 373.0, "r²SCAN+rVV10": 373.0, "optB88-vdW": 373.0, "RPBE": 498.0}, {"member": "Mo(N(CH3)2)4", "note": "No temperature can be given in rev-vdW-DF2, r²SCAN+rVV10, optB88-vdW and RPBE. With shared crowding, 448 K. The precursor's carbon has no sink in the model's main runs, so any that stays shuts the face, and limits the growth by assumption. A lack of deposition by the precursor alone, or a window's upper end, is therefore no sign that it's stable. In the other limit, if its carbon can also become graphite with no barrier, which may be too easy, the precursor alone first goes on depositing at 225 °C in rev-vdW-DF2. Only bare C atoms and chains become graphite, so any other fragments can jam the face, and delay that by over 100 K. Near or below the simulated amounts of N*, DFT's layers rebuild the face or react, so their saturation is unsure, and a real face may go on reacting."}, {"member": "Mo(PhEt)2", "note": "No temperature can be given in RPBE. Perhaps lower in rev-vdW-DF2 and r²SCAN+rVV10. At 275 °C in rev-vdW-DF2; 275 °C in optB88-vdW the deposit rises in step with the precursor's dose, though the precursor alone deposits almost nothing. That run has only the shared steps, and may crowd the precursor's own O, N or Si differently, so either result may be false. As the precursor lands, a ligand already lets go of much of its hold on the metal, so its binding includes that, and its first barriers aren't those of the whole molecule. Whether a search finds such a form is partly chance, and can make similar precursors' binding differ by over 2 eV. The precursor's carbon has no sink in the model's main runs, so any that stays shuts the face, and limits the growth by assumption. A lack of deposition by the precursor alone, or a window's upper end, is therefore no sign that it's stable. In the other limit, if its carbon can also become graphite with no barrier, which may be too easy, the precursor alone first goes on depositing at 50 °C in rev-vdW-DF2. Only bare C atoms and chains become graphite, so any other fragments can jam the face, and delay that by over 100 K."}, {"member": "MoCl4", "note": "None up to 923 K in rev-vdW-DF2, r²SCAN+rVV10, optB88-vdW and RPBE."}, {"member": "MoCl5", "note": "None up to 923 K in rev-vdW-DF2, r²SCAN+rVV10, optB88-vdW and RPBE."}, {"member": "MoCp(CO)2(NO)", "note": "No temperature can be given in rev-vdW-DF2, r²SCAN+rVV10, optB88-vdW and RPBE. As the precursor lands, a ligand already lets go of much of its hold on the metal, so its binding includes that, and its first barriers aren't those of the whole molecule. Whether a search finds such a form is partly chance, and can make similar precursors' binding differ by over 2 eV. The precursor's carbon has no sink in the model's main runs, so any that stays shuts the face, and limits the growth by assumption. A lack of deposition by the precursor alone, or a window's upper end, is therefore no sign that it's stable. In the other limit, if its carbon can also become graphite with no barrier, which may be too easy, the precursor alone first goes on depositing at 300 °C in rev-vdW-DF2. Only bare C atoms and chains become graphite, so any other fragments can jam the face, and delay that by over 100 K. Near or below the simulated amounts of O*, DFT's layers rebuild the face or react, so their saturation is unsure, and a real face may go on reacting."}, {"member": "MoH2Cp2", "note": "No temperature can be given in rev-vdW-DF2, r²SCAN+rVV10, optB88-vdW and RPBE. As the precursor lands, a ligand already lets go of much of its hold on the metal, so its binding includes that, and its first barriers aren't those of the whole molecule. Whether a search finds such a form is partly chance, and can make similar precursors' binding differ by over 2 eV. The precursor's carbon has no sink in the model's main runs, so any that stays shuts the face, and limits the growth by assumption. A lack of deposition by the precursor alone, or a window's upper end, is therefore no sign that it's stable. In the other limit, if its carbon can also become graphite with no barrier, which may be too easy, the precursor alone first goes on depositing at 125 °C in rev-vdW-DF2. Only bare C atoms and chains become graphite, so any other fragments can jam the face, and delay that by over 100 K."}, {"member": "MoO2(acac)2", "note": "No temperature can be given in rev-vdW-DF2, r²SCAN+rVV10, optB88-vdW and RPBE. As the precursor lands, a ligand already lets go of much of its hold on the metal, so its binding includes that, and its first barriers aren't those of the whole molecule. Whether a search finds such a form is partly chance, and can make similar precursors' binding differ by over 2 eV. The precursor's carbon has no sink in the model's main runs, so any that stays shuts the face, and limits the growth by assumption. A lack of deposition by the precursor alone, or a window's upper end, is therefore no sign that it's stable. In the other limit, if its carbon can also become graphite with no barrier, which may be too easy, the precursor alone first goes on depositing at 475 °C in rev-vdW-DF2. Only bare C atoms and chains become graphite, so any other fragments can jam the face, and delay that by over 100 K. Near or below the simulated amounts of O*, DFT's layers rebuild the face or react, so their saturation is unsure, and a real face may go on reacting."}, {"member": "MoO2Br2", "note": "None up to 923 K in RPBE. MoO2Br leaves as fast as its vapour pressure in the model allows at 525 to 550 °C in r²SCAN+rVV10; 500 to 525 °C in optB88-vdW. That rate is an upper bound, and the pressure can be several powers of ten off, so any etching, onset or end of growth there is unsure. In rev-vdW-DF2 at 300 to 650 °C the cycles leave over 1.5 units of adsorbed oxide on each nm². Its crowding is from DFT's layers, which from 5 or 6 units a nm² are two storeys of linked oxide, so a real face may go on oxidising. Those curves are unsure among O*, and any oxyhalides keep their footprints. Near or below the simulated amounts of O*, DFT's layers rebuild the face or react, so their saturation is unsure, and a real face may go on reacting.", "rev-vdW-DF2": 748.0, "r²SCAN+rVV10": 898.0, "optB88-vdW": 773.0}, {"member": "MoO2Cl2", "note": "None up to 923 K in rev-vdW-DF2, r²SCAN+rVV10, optB88-vdW and RPBE. MoO2Cl leaves as fast as its vapour pressure in the model allows at 500 °C in r²SCAN+rVV10. That rate is an upper bound, and the pressure can be several powers of ten off, so any etching, onset or end of growth there is unsure. In rev-vdW-DF2 at 275 to 300 and 375 to 650 °C the cycles leave over 1.5 units of adsorbed oxide on each nm². Its crowding is from DFT's layers, which from 5 or 6 units a nm² are two storeys of linked oxide, so a real face may go on oxidising. Those curves are unsure among O*, and any oxyhalides keep their footprints. Near or below the simulated amounts of O*, DFT's layers rebuild the face or react, so their saturation is unsure, and a real face may go on reacting."}, {"member": "MoO2I2", "note": "None up to 923 K in RPBE. MoO2I or MoO3 leaves as fast as its vapour pressure in the model allows at 550 and 650 °C in rev-vdW-DF2; 550 to 650 °C in optB88-vdW. That rate is an upper bound, and the pressure can be several powers of ten off, so any etching, onset or end of growth there is unsure. In rev-vdW-DF2 MoO2I2's dose is over 10,000 times its vapour pressure at 50 to 75 °C, so it would probably just condense there. The model doesn't let it, so any growth there may be false. In rev-vdW-DF2 at 325 to 650 °C the cycles leave over 1.5 units of adsorbed oxide on each nm². Its crowding is from DFT's layers, which from 5 or 6 units a nm² are two storeys of linked oxide, so a real face may go on oxidising. Those curves are unsure among O*, and any oxyhalides keep their footprints. Near or below the simulated amounts of O*, DFT's layers rebuild the face or react, so their saturation is unsure, and a real face may go on reacting.", "rev-vdW-DF2": 523.0, "r²SCAN+rVV10": 573.0, "optB88-vdW": 498.0}, {"member": "MoOCl4", "note": "None up to 923 K in rev-vdW-DF2, r²SCAN+rVV10, optB88-vdW and RPBE. In rev-vdW-DF2 at 400 to 650 °C the cycles leave over 1.5 units of adsorbed oxide on each nm². Its crowding is from DFT's layers, which from 5 or 6 units a nm² are two storeys of linked oxide, so a real face may go on oxidising. Those curves are unsure among O*, and any oxyhalides keep their footprints. Near or below the simulated amounts of O*, DFT's layers rebuild the face or react, so their saturation is unsure, and a real face may go on reacting."}]}, {"quantity": "the lowest temperature at which one dose of the precursor by itself leaves a C atom a nm² in broken ligands, in K", "methods_and_checks": ["Our own mean-field simulations of thermal ALD on one face of the film, every 25 °C from 50 to 650 °C, with rate constants from plane-wave DFT: rev-vdW-DF2's structures and vibrations, and each functional's single points. Doses are 10 Pa of the precursor for 2 s and 100 Pa of each co-reactant for 10 s. optB88-vdW is close kin to rev-vdW-DF2, and RPBE has no dispersion, which can give a molecule a false barrier to landing. The model has only the film's own surface and buries free carbon only where a quantity says so, so it can miss the decomposition that ends a real window. It assumes that by-products never return, so that an uphill cycle can run, that a dose of Si or B limits itself, and that just one layer of a compound film can react in a cycle, and mixes freely. It also assumes that H and a co-reactant's own species don't crowd the precursor's, though in DFT's layers they do. Many windows rest on that, so a note gives rev-vdW-DF2's value with shared crowding where it differs. Each cycle has its own list of steps, whose choice can change a carbon-bearing precursor's growth hundreds of times, and decide whether there is any. A full layer can jam, since a step's products need their whole size in it, which can give a false lack of growth. Growth can be very sensitive to those sizes: making one residue 7% smaller cut one cycle's a hundredfold, and giving fragments that differ only in H their own sizes, in place of one, moved some onsets by over 200 K, in several functionals alike. Growth counts as the film's where it's near its composition, the precursor doesn't go on depositing with its residues, and no one foreign solid stays favoured, with over one atom a nm² of its foreign elements on the face, through all the doses (in unlimited growth, the precursor's) of the last cycle, or of most of the last ones where they swing. One usually is after some dose, so a real film may be impure. Growth doesn't count as self-limited where a longer dose of the precursor, or of a co-reactant with Al or Zn, was found to raise the deposit steeply, to several layers. All four functionals put every checked deposition from a halide, a carbonyl or RuO4 too far uphill, by about half of its enthalpy's mean size, so a lack of growth, or etching, may be false even where they agree. This model missed our pass mark against published processes (70% of each outcome right, and temperatures within 50 K, better than guessing their median and 75% in order). So did an earlier version, whose cases guided its changes. It ran at its own doses, on flat faces, and is fitted to no case, but wasn't built blind to any. Growth counted, self-limited or not, at any temperature that the paper tried, unless one foreign solid stayed favoured. The figures are rev-vdW-DF2's. Its new cases are too few for a pass. Of 6 processes that grew the metal, it grew it in 3, but all of those are just old cases with one more dose. In 6 that grew an oxide or a nitride, it grew no metal, but nothing else either. For 7 precursors, its temperatures of decomposition were a mean 219 K from the published ones (42% of the absolute temperature; +162 K with its sign), or 120 K (23%; +40 K) if their carbon can become graphite, against 85 K for guessing their median. Many of the published ones are only upper bounds, and one is disputed. On the old cases, which are no test of the changes, it grew the metal in 19 of the 24 that did (RPBE in 4, and rev-vdW-DF2 in 2 if every adsorbate crowds every other), and wrongly in 3 of the 11 that didn't. It was off by 78 K (16%; +58 K) in 18 lowest reported temperatures of growth, against 47 K for guessing, and by 267 K (50%; +255 K) in 8 of decomposition, or 126 K (24%; +37 K) with graphite, against 86 K. Temperatures outside 50 to 650 °C count as those ends, and without graphite 9 of the 15 precursors didn't decompose below 650 °C. Most of the processes that grew the metal burn the ligands of Ru, Rh or Ir, and none confirms the model's growth from a chloride, or of a silicide or an aluminide. The model also missed our pass mark on published processes for Co, Cu, Ni, Pt, W and four nitrides, with no silicide or aluminide among them. They were listed beforehand, but the model was then changed after runs on closely related cycles, and a few weren't calculated. In rev-vdW-DF2 it grew the metal in 13 of 15 that did (7 if every adsorbate crowds every other, and 4 in RPBE), though two of those were only a Cu precursor's own decomposition. The count stayed at 13 until more of nitrogen's steps were added, which made it 14, but that came after these results had been seen, so the gain is no test. It grew the metal in just 2 of 12 more that had been set aside as poorer tests. It grew a conducting nitride in 2 of 10 that did, and only from 450 °C. Of 28 that gave an oxide, another nitride or nothing, it wrongly grew the conductor in 11 (4 with that crowding), and nothing in 14. With O₂ or O₃ as the only co-reactant, all 12 processes of Co, Cu, Ni and W really gave oxides, but it gave the metal in 7. It was off by a mean 122 K (23% of the absolute temperature; +89 K with its sign) in 11 lowest reported temperatures of growth, most of all on the nitrides, against 79 K for guessing their median. In 11 temperatures of decomposition, many only bounds and none on Cu or Ni, it was off by 264 K (51%; +264 K), or 135 K (26%; +84 K) with graphite, against 66 K. Those figures count as 650 °C the 2 that didn't grow below that, and the 7 that didn't decompose (1 with graphite)."], "members": [{"member": "Mo((CH3)3CN)2(N(CH3)2)2", "note": "None up to 923 K in RPBE. Perhaps lower in rev-vdW-DF2, r²SCAN+rVV10 and optB88-vdW. The precursor's carbon has no sink in the model's main runs, so any that stays shuts the face, and limits the growth by assumption. A lack of deposition by the precursor alone, or a window's upper end, is therefore no sign that it's stable. In the other limit, if its carbon can also become graphite with no barrier, which may be too easy, the precursor alone first goes on depositing at 225 °C in rev-vdW-DF2. Only bare C atoms and chains become graphite, so any other fragments can jam the face, and delay that by over 100 K."}, {"member": "Mo(C6H6)2", "note": "None up to 923 K in RPBE. Perhaps lower in rev-vdW-DF2, r²SCAN+rVV10 and optB88-vdW. The precursor's carbon has no sink in the model's main runs, so any that stays shuts the face, and limits the growth by assumption. A lack of deposition by the precursor alone, or a window's upper end, is therefore no sign that it's stable. In the other limit, if its carbon can also become graphite with no barrier, which may be too easy, the precursor alone first goes on depositing at 250 °C in rev-vdW-DF2. Only bare C atoms and chains become graphite, so any other fragments can jam the face, and delay that by over 100 K."}, {"member": "Mo(CH2CHCH2)Cp(CO)2", "note": "Perhaps lower in rev-vdW-DF2, r²SCAN+rVV10, optB88-vdW and RPBE. As the precursor lands, a ligand already lets go of much of its hold on the metal, so its binding includes that, and its first barriers aren't those of the whole molecule. Whether a search finds such a form is partly chance, and can make similar precursors' binding differ by over 2 eV. The precursor's carbon has no sink in the model's main runs, so any that stays shuts the face, and limits the growth by assumption. A lack of deposition by the precursor alone, or a window's upper end, is therefore no sign that it's stable. In the other limit, if its carbon can also become graphite with no barrier, which may be too easy, the precursor alone first goes on depositing at 150 °C in rev-vdW-DF2. Only bare C atoms and chains become graphite, so any other fragments can jam the face, and delay that by over 100 K. Near or below the simulated amounts of O*, DFT's layers rebuild the face or react, so their saturation is unsure, and a real face may go on reacting."}, {"member": "Mo(CO)6", "note": "At 175 to 200 °C in RPBE the deposit rises in step with the precursor's dose, though the precursor alone deposits almost nothing. That run has only the shared steps, and may crowd the precursor's own O, N or Si differently, so either result may be false. The precursor's carbon has no sink in the model's main runs, so any that stays shuts the face, and limits the growth by assumption. A lack of deposition by the precursor alone, or a window's upper end, is therefore no sign that it's stable. In the other limit, if its carbon can also become graphite with no barrier, which may be too easy, the precursor alone first goes on depositing at 100 °C in rev-vdW-DF2. Only bare C atoms and chains become graphite, so any other fragments can jam the face, and delay that by over 100 K. In r²SCAN+rVV10 the equations couldn't be integrated at some temperatures up to 400 °C, which count as giving no growth. Near or below the simulated amounts of O*, DFT's layers rebuild the face or react, so their saturation is unsure, and a real face may go on reacting.", "rev-vdW-DF2": 373.0, "r²SCAN+rVV10": 373.0, "optB88-vdW": 373.0}, {"member": "Mo(N(CH3)2)4", "note": "Perhaps lower in rev-vdW-DF2, r²SCAN+rVV10, optB88-vdW and RPBE. The precursor's carbon has no sink in the model's main runs, so any that stays shuts the face, and limits the growth by assumption. A lack of deposition by the precursor alone, or a window's upper end, is therefore no sign that it's stable. In the other limit, if its carbon can also become graphite with no barrier, which may be too easy, the precursor alone first goes on depositing at 225 °C in rev-vdW-DF2. Only bare C atoms and chains become graphite, so any other fragments can jam the face, and delay that by over 100 K. Near or below the simulated amounts of N*, DFT's layers rebuild the face or react, so their saturation is unsure, and a real face may go on reacting."}, {"member": "Mo(PhEt)2", "note": "None up to 923 K in RPBE. Perhaps lower in rev-vdW-DF2, r²SCAN+rVV10 and optB88-vdW. At 275 °C in rev-vdW-DF2; 275 °C in optB88-vdW the deposit rises in step with the precursor's dose, though the precursor alone deposits almost nothing. That run has only the shared steps, and may crowd the precursor's own O, N or Si differently, so either result may be false. As the precursor lands, a ligand already lets go of much of its hold on the metal, so its binding includes that, and its first barriers aren't those of the whole molecule. Whether a search finds such a form is partly chance, and can make similar precursors' binding differ by over 2 eV. The precursor's carbon has no sink in the model's main runs, so any that stays shuts the face, and limits the growth by assumption. A lack of deposition by the precursor alone, or a window's upper end, is therefore no sign that it's stable. In the other limit, if its carbon can also become graphite with no barrier, which may be too easy, the precursor alone first goes on depositing at 50 °C in rev-vdW-DF2. Only bare C atoms and chains become graphite, so any other fragments can jam the face, and delay that by over 100 K."}, {"member": "MoCp(CO)2(NO)", "note": "As the precursor lands, a ligand already lets go of much of its hold on the metal, so its binding includes that, and its first barriers aren't those of the whole molecule. Whether a search finds such a form is partly chance, and can make similar precursors' binding differ by over 2 eV. The precursor's carbon has no sink in the model's main runs, so any that stays shuts the face, and limits the growth by assumption. A lack of deposition by the precursor alone, or a window's upper end, is therefore no sign that it's stable. In the other limit, if its carbon can also become graphite with no barrier, which may be too easy, the precursor alone first goes on depositing at 300 °C in rev-vdW-DF2. Only bare C atoms and chains become graphite, so any other fragments can jam the face, and delay that by over 100 K. Near or below the simulated amounts of O*, DFT's layers rebuild the face or react, so their saturation is unsure, and a real face may go on reacting.", "rev-vdW-DF2": 373.0, "RPBE": 423.0}, {"member": "MoH2Cp2", "note": "Perhaps lower in rev-vdW-DF2, r²SCAN+rVV10, optB88-vdW and RPBE. With shared crowding, 373 K. As the precursor lands, a ligand already lets go of much of its hold on the metal, so its binding includes that, and its first barriers aren't those of the whole molecule. Whether a search finds such a form is partly chance, and can make similar precursors' binding differ by over 2 eV. The precursor's carbon has no sink in the model's main runs, so any that stays shuts the face, and limits the growth by assumption. A lack of deposition by the precursor alone, or a window's upper end, is therefore no sign that it's stable. In the other limit, if its carbon can also become graphite with no barrier, which may be too easy, the precursor alone first goes on depositing at 125 °C in rev-vdW-DF2. Only bare C atoms and chains become graphite, so any other fragments can jam the face, and delay that by over 100 K."}, {"member": "MoO2(acac)2", "note": "Perhaps lower in rev-vdW-DF2, r²SCAN+rVV10, optB88-vdW and RPBE. As the precursor lands, a ligand already lets go of much of its hold on the metal, so its binding includes that, and its first barriers aren't those of the whole molecule. Whether a search finds such a form is partly chance, and can make similar precursors' binding differ by over 2 eV. The precursor's carbon has no sink in the model's main runs, so any that stays shuts the face, and limits the growth by assumption. A lack of deposition by the precursor alone, or a window's upper end, is therefore no sign that it's stable. In the other limit, if its carbon can also become graphite with no barrier, which may be too easy, the precursor alone first goes on depositing at 475 °C in rev-vdW-DF2. Only bare C atoms and chains become graphite, so any other fragments can jam the face, and delay that by over 100 K. Near or below the simulated amounts of O*, DFT's layers rebuild the face or react, so their saturation is unsure, and a real face may go on reacting."}]}, {"quantity": "the lowest temperature at which the precursor by itself goes on depositing if its carbon can also become graphite with no barrier, in K", "methods_and_checks": ["Our own mean-field simulations of thermal ALD on one face of the film, every 25 °C from 50 to 650 °C, with rate constants from plane-wave DFT: rev-vdW-DF2's structures and vibrations, and each functional's single points. Doses are 10 Pa of the precursor for 2 s and 100 Pa of each co-reactant for 10 s. optB88-vdW is close kin to rev-vdW-DF2, and RPBE has no dispersion, which can give a molecule a false barrier to landing. The model has only the film's own surface and buries free carbon only where a quantity says so, so it can miss the decomposition that ends a real window. It assumes that by-products never return, so that an uphill cycle can run, that a dose of Si or B limits itself, and that just one layer of a compound film can react in a cycle, and mixes freely. It also assumes that H and a co-reactant's own species don't crowd the precursor's, though in DFT's layers they do. Many windows rest on that, so a note gives rev-vdW-DF2's value with shared crowding where it differs. Each cycle has its own list of steps, whose choice can change a carbon-bearing precursor's growth hundreds of times, and decide whether there is any. A full layer can jam, since a step's products need their whole size in it, which can give a false lack of growth. Growth can be very sensitive to those sizes: making one residue 7% smaller cut one cycle's a hundredfold, and giving fragments that differ only in H their own sizes, in place of one, moved some onsets by over 200 K, in several functionals alike. Growth counts as the film's where it's near its composition, the precursor doesn't go on depositing with its residues, and no one foreign solid stays favoured, with over one atom a nm² of its foreign elements on the face, through all the doses (in unlimited growth, the precursor's) of the last cycle, or of most of the last ones where they swing. One usually is after some dose, so a real film may be impure. Growth doesn't count as self-limited where a longer dose of the precursor, or of a co-reactant with Al or Zn, was found to raise the deposit steeply, to several layers. All four functionals put every checked deposition from a halide, a carbonyl or RuO4 too far uphill, by about half of its enthalpy's mean size, so a lack of growth, or etching, may be false even where they agree. This model missed our pass mark against published processes (70% of each outcome right, and temperatures within 50 K, better than guessing their median and 75% in order). So did an earlier version, whose cases guided its changes. It ran at its own doses, on flat faces, and is fitted to no case, but wasn't built blind to any. Growth counted, self-limited or not, at any temperature that the paper tried, unless one foreign solid stayed favoured. The figures are rev-vdW-DF2's. Its new cases are too few for a pass. Of 6 processes that grew the metal, it grew it in 3, but all of those are just old cases with one more dose. In 6 that grew an oxide or a nitride, it grew no metal, but nothing else either. For 7 precursors, its temperatures of decomposition were a mean 219 K from the published ones (42% of the absolute temperature; +162 K with its sign), or 120 K (23%; +40 K) if their carbon can become graphite, against 85 K for guessing their median. Many of the published ones are only upper bounds, and one is disputed. On the old cases, which are no test of the changes, it grew the metal in 19 of the 24 that did (RPBE in 4, and rev-vdW-DF2 in 2 if every adsorbate crowds every other), and wrongly in 3 of the 11 that didn't. It was off by 78 K (16%; +58 K) in 18 lowest reported temperatures of growth, against 47 K for guessing, and by 267 K (50%; +255 K) in 8 of decomposition, or 126 K (24%; +37 K) with graphite, against 86 K. Temperatures outside 50 to 650 °C count as those ends, and without graphite 9 of the 15 precursors didn't decompose below 650 °C. Most of the processes that grew the metal burn the ligands of Ru, Rh or Ir, and none confirms the model's growth from a chloride, or of a silicide or an aluminide. The model also missed our pass mark on published processes for Co, Cu, Ni, Pt, W and four nitrides, with no silicide or aluminide among them. They were listed beforehand, but the model was then changed after runs on closely related cycles, and a few weren't calculated. In rev-vdW-DF2 it grew the metal in 13 of 15 that did (7 if every adsorbate crowds every other, and 4 in RPBE), though two of those were only a Cu precursor's own decomposition. The count stayed at 13 until more of nitrogen's steps were added, which made it 14, but that came after these results had been seen, so the gain is no test. It grew the metal in just 2 of 12 more that had been set aside as poorer tests. It grew a conducting nitride in 2 of 10 that did, and only from 450 °C. Of 28 that gave an oxide, another nitride or nothing, it wrongly grew the conductor in 11 (4 with that crowding), and nothing in 14. With O₂ or O₃ as the only co-reactant, all 12 processes of Co, Cu, Ni and W really gave oxides, but it gave the metal in 7. It was off by a mean 122 K (23% of the absolute temperature; +89 K with its sign) in 11 lowest reported temperatures of growth, most of all on the nitrides, against 79 K for guessing their median. In 11 temperatures of decomposition, many only bounds and none on Cu or Ni, it was off by 264 K (51%; +264 K), or 135 K (26%; +84 K) with graphite, against 66 K. Those figures count as 650 °C the 2 that didn't grow below that, and the 7 that didn't decompose (1 with graphite)."], "members": [{"member": "Mo((CH3)3CN)2(N(CH3)2)2", "note": "No temperature can be given in RPBE. The precursor's carbon has no sink in the model's main runs, so any that stays shuts the face, and limits the growth by assumption. A lack of deposition by the precursor alone, or a window's upper end, is therefore no sign that it's stable. In the other limit, if its carbon can also become graphite with no barrier, which may be too easy, the precursor alone first goes on depositing at 225 °C in rev-vdW-DF2. Only bare C atoms and chains become graphite, so any other fragments can jam the face, and delay that by over 100 K.", "rev-vdW-DF2": 498.0, "r²SCAN+rVV10": 523.0, "optB88-vdW": 523.0}, {"member": "Mo(C6H6)2", "note": "No temperature can be given in RPBE. The precursor's carbon has no sink in the model's main runs, so any that stays shuts the face, and limits the growth by assumption. A lack of deposition by the precursor alone, or a window's upper end, is therefore no sign that it's stable. In the other limit, if its carbon can also become graphite with no barrier, which may be too easy, the precursor alone first goes on depositing at 250 °C in rev-vdW-DF2. Only bare C atoms and chains become graphite, so any other fragments can jam the face, and delay that by over 100 K.", "rev-vdW-DF2": 523.0, "r²SCAN+rVV10": 573.0, "optB88-vdW": 498.0}, {"member": "Mo(CH2CHCH2)Cp(CO)2", "note": "No temperature can be given in RPBE. With shared crowding, 448 K. As the precursor lands, a ligand already lets go of much of its hold on the metal, so its binding includes that, and its first barriers aren't those of the whole molecule. Whether a search finds such a form is partly chance, and can make similar precursors' binding differ by over 2 eV. The precursor's carbon has no sink in the model's main runs, so any that stays shuts the face, and limits the growth by assumption. A lack of deposition by the precursor alone, or a window's upper end, is therefore no sign that it's stable. In the other limit, if its carbon can also become graphite with no barrier, which may be too easy, the precursor alone first goes on depositing at 150 °C in rev-vdW-DF2. Only bare C atoms and chains become graphite, so any other fragments can jam the face, and delay that by over 100 K. Near or below the simulated amounts of O*, DFT's layers rebuild the face or react, so their saturation is unsure, and a real face may go on reacting.", "rev-vdW-DF2": 423.0, "r²SCAN+rVV10": 423.0, "optB88-vdW": 423.0}, {"member": "Mo(CO)6", "note": "At 175 to 200 °C in RPBE the deposit rises in step with the precursor's dose, though the precursor alone deposits almost nothing. That run has only the shared steps, and may crowd the precursor's own O, N or Si differently, so either result may be false. The precursor's carbon has no sink in the model's main runs, so any that stays shuts the face, and limits the growth by assumption. A lack of deposition by the precursor alone, or a window's upper end, is therefore no sign that it's stable. In the other limit, if its carbon can also become graphite with no barrier, which may be too easy, the precursor alone first goes on depositing at 100 °C in rev-vdW-DF2. Only bare C atoms and chains become graphite, so any other fragments can jam the face, and delay that by over 100 K. In r²SCAN+rVV10 the equations couldn't be integrated at some temperatures up to 400 °C, which count as giving no growth. Near or below the simulated amounts of O*, DFT's layers rebuild the face or react, so their saturation is unsure, and a real face may go on reacting.", "rev-vdW-DF2": 373.0, "r²SCAN+rVV10": 373.0, "optB88-vdW": 373.0, "RPBE": 498.0}, {"member": "Mo(N(CH3)2)4", "note": "No temperature can be given in RPBE. Perhaps lower in optB88-vdW. The precursor's carbon has no sink in the model's main runs, so any that stays shuts the face, and limits the growth by assumption. A lack of deposition by the precursor alone, or a window's upper end, is therefore no sign that it's stable. In the other limit, if its carbon can also become graphite with no barrier, which may be too easy, the precursor alone first goes on depositing at 225 °C in rev-vdW-DF2. Only bare C atoms and chains become graphite, so any other fragments can jam the face, and delay that by over 100 K. Near or below the simulated amounts of N*, DFT's layers rebuild the face or react, so their saturation is unsure, and a real face may go on reacting.", "rev-vdW-DF2": 498.0, "r²SCAN+rVV10": 523.0}, {"member": "Mo(PhEt)2", "note": "No temperature can be given in RPBE. Perhaps lower in rev-vdW-DF2 and r²SCAN+rVV10. At 275 °C in rev-vdW-DF2; 275 °C in optB88-vdW the deposit rises in step with the precursor's dose, though the precursor alone deposits almost nothing. That run has only the shared steps, and may crowd the precursor's own O, N or Si differently, so either result may be false. As the precursor lands, a ligand already lets go of much of its hold on the metal, so its binding includes that, and its first barriers aren't those of the whole molecule. Whether a search finds such a form is partly chance, and can make similar precursors' binding differ by over 2 eV. The precursor's carbon has no sink in the model's main runs, so any that stays shuts the face, and limits the growth by assumption. A lack of deposition by the precursor alone, or a window's upper end, is therefore no sign that it's stable. In the other limit, if its carbon can also become graphite with no barrier, which may be too easy, the precursor alone first goes on depositing at 50 °C in rev-vdW-DF2. Only bare C atoms and chains become graphite, so any other fragments can jam the face, and delay that by over 100 K."}, {"member": "MoCp(CO)2(NO)", "note": "With shared crowding, 598 K. As the precursor lands, a ligand already lets go of much of its hold on the metal, so its binding includes that, and its first barriers aren't those of the whole molecule. Whether a search finds such a form is partly chance, and can make similar precursors' binding differ by over 2 eV. The precursor's carbon has no sink in the model's main runs, so any that stays shuts the face, and limits the growth by assumption. A lack of deposition by the precursor alone, or a window's upper end, is therefore no sign that it's stable. In the other limit, if its carbon can also become graphite with no barrier, which may be too easy, the precursor alone first goes on depositing at 300 °C in rev-vdW-DF2. Only bare C atoms and chains become graphite, so any other fragments can jam the face, and delay that by over 100 K. Near or below the simulated amounts of O*, DFT's layers rebuild the face or react, so their saturation is unsure, and a real face may go on reacting.", "rev-vdW-DF2": 573.0, "r²SCAN+rVV10": 598.0, "optB88-vdW": 498.0, "RPBE": 673.0}, {"member": "MoH2Cp2", "note": "As the precursor lands, a ligand already lets go of much of its hold on the metal, so its binding includes that, and its first barriers aren't those of the whole molecule. Whether a search finds such a form is partly chance, and can make similar precursors' binding differ by over 2 eV. The precursor's carbon has no sink in the model's main runs, so any that stays shuts the face, and limits the growth by assumption. A lack of deposition by the precursor alone, or a window's upper end, is therefore no sign that it's stable. In the other limit, if its carbon can also become graphite with no barrier, which may be too easy, the precursor alone first goes on depositing at 125 °C in rev-vdW-DF2. Only bare C atoms and chains become graphite, so any other fragments can jam the face, and delay that by over 100 K.", "r²SCAN+rVV10": 423.0, "optB88-vdW": 423.0, "RPBE": 448.0}, {"member": "MoO2(acac)2", "note": "As the precursor lands, a ligand already lets go of much of its hold on the metal, so its binding includes that, and its first barriers aren't those of the whole molecule. Whether a search finds such a form is partly chance, and can make similar precursors' binding differ by over 2 eV. The precursor's carbon has no sink in the model's main runs, so any that stays shuts the face, and limits the growth by assumption. A lack of deposition by the precursor alone, or a window's upper end, is therefore no sign that it's stable. In the other limit, if its carbon can also become graphite with no barrier, which may be too easy, the precursor alone first goes on depositing at 475 °C in rev-vdW-DF2. Only bare C atoms and chains become graphite, so any other fragments can jam the face, and delay that by over 100 K. Near or below the simulated amounts of O*, DFT's layers rebuild the face or react, so their saturation is unsure, and a real face may go on reacting.", "rev-vdW-DF2": 748.0, "r²SCAN+rVV10": 773.0, "optB88-vdW": 548.0, "RPBE": 623.0}]}, {"quantity": "the width of the film's window of self-limited growth up to 400 °C, in K (25 for each temperature in it)", "methods_and_checks": ["Our own mean-field simulations of thermal ALD on one face of the film, every 25 °C from 50 to 650 °C, with rate constants from plane-wave DFT: rev-vdW-DF2's structures and vibrations, and each functional's single points. Doses are 10 Pa of the precursor for 2 s and 100 Pa of each co-reactant for 10 s. optB88-vdW is close kin to rev-vdW-DF2, and RPBE has no dispersion, which can give a molecule a false barrier to landing. The model has only the film's own surface and buries free carbon only where a quantity says so, so it can miss the decomposition that ends a real window. It assumes that by-products never return, so that an uphill cycle can run, that a dose of Si or B limits itself, and that just one layer of a compound film can react in a cycle, and mixes freely. It also assumes that H and a co-reactant's own species don't crowd the precursor's, though in DFT's layers they do. Many windows rest on that, so a note gives rev-vdW-DF2's value with shared crowding where it differs. Each cycle has its own list of steps, whose choice can change a carbon-bearing precursor's growth hundreds of times, and decide whether there is any. A full layer can jam, since a step's products need their whole size in it, which can give a false lack of growth. Growth can be very sensitive to those sizes: making one residue 7% smaller cut one cycle's a hundredfold, and giving fragments that differ only in H their own sizes, in place of one, moved some onsets by over 200 K, in several functionals alike. Growth counts as the film's where it's near its composition, the precursor doesn't go on depositing with its residues, and no one foreign solid stays favoured, with over one atom a nm² of its foreign elements on the face, through all the doses (in unlimited growth, the precursor's) of the last cycle, or of most of the last ones where they swing. One usually is after some dose, so a real film may be impure. Growth doesn't count as self-limited where a longer dose of the precursor, or of a co-reactant with Al or Zn, was found to raise the deposit steeply, to several layers. All four functionals put every checked deposition from a halide, a carbonyl or RuO4 too far uphill, by about half of its enthalpy's mean size, so a lack of growth, or etching, may be false even where they agree. This model missed our pass mark against published processes (70% of each outcome right, and temperatures within 50 K, better than guessing their median and 75% in order). So did an earlier version, whose cases guided its changes. It ran at its own doses, on flat faces, and is fitted to no case, but wasn't built blind to any. Growth counted, self-limited or not, at any temperature that the paper tried, unless one foreign solid stayed favoured. The figures are rev-vdW-DF2's. Its new cases are too few for a pass. Of 6 processes that grew the metal, it grew it in 3, but all of those are just old cases with one more dose. In 6 that grew an oxide or a nitride, it grew no metal, but nothing else either. For 7 precursors, its temperatures of decomposition were a mean 219 K from the published ones (42% of the absolute temperature; +162 K with its sign), or 120 K (23%; +40 K) if their carbon can become graphite, against 85 K for guessing their median. Many of the published ones are only upper bounds, and one is disputed. On the old cases, which are no test of the changes, it grew the metal in 19 of the 24 that did (RPBE in 4, and rev-vdW-DF2 in 2 if every adsorbate crowds every other), and wrongly in 3 of the 11 that didn't. It was off by 78 K (16%; +58 K) in 18 lowest reported temperatures of growth, against 47 K for guessing, and by 267 K (50%; +255 K) in 8 of decomposition, or 126 K (24%; +37 K) with graphite, against 86 K. Temperatures outside 50 to 650 °C count as those ends, and without graphite 9 of the 15 precursors didn't decompose below 650 °C. Most of the processes that grew the metal burn the ligands of Ru, Rh or Ir, and none confirms the model's growth from a chloride, or of a silicide or an aluminide. The model also missed our pass mark on published processes for Co, Cu, Ni, Pt, W and four nitrides, with no silicide or aluminide among them. They were listed beforehand, but the model was then changed after runs on closely related cycles, and a few weren't calculated. In rev-vdW-DF2 it grew the metal in 13 of 15 that did (7 if every adsorbate crowds every other, and 4 in RPBE), though two of those were only a Cu precursor's own decomposition. The count stayed at 13 until more of nitrogen's steps were added, which made it 14, but that came after these results had been seen, so the gain is no test. It grew the metal in just 2 of 12 more that had been set aside as poorer tests. It grew a conducting nitride in 2 of 10 that did, and only from 450 °C. Of 28 that gave an oxide, another nitride or nothing, it wrongly grew the conductor in 11 (4 with that crowding), and nothing in 14. With O₂ or O₃ as the only co-reactant, all 12 processes of Co, Cu, Ni and W really gave oxides, but it gave the metal in 7. It was off by a mean 122 K (23% of the absolute temperature; +89 K with its sign) in 11 lowest reported temperatures of growth, most of all on the nitrides, against 79 K for guessing their median. In 11 temperatures of decomposition, many only bounds and none on Cu or Ni, it was off by 264 K (51%; +264 K), or 135 K (26%; +84 K) with graphite, against 66 K. Those figures count as 650 °C the 2 that didn't grow below that, and the 7 that didn't decompose (1 with graphite)."], "members": [{"member": "Mo((CH3)3CN)2(N(CH3)2)2", "note": "With O2 or O3 alone, all 12 checked published processes of Co, Cu, Ni and W gave oxides, which can't grow in these cycles, so the growth of metallic Mo is probably false. The precursor's carbon has no sink in the model's main runs, so any that stays shuts the face, and limits the growth by assumption. A lack of deposition by the precursor alone, or a window's upper end, is therefore no sign that it's stable. In the other limit, if its carbon can also become graphite with no barrier, which may be too easy, the precursor alone first goes on depositing at 225 °C in rev-vdW-DF2. Only bare C atoms and chains become graphite, so any other fragments can jam the face, and delay that by over 100 K. MoO3 leaves as fast as its vapour pressure in the model allows at 625 to 650 °C in rev-vdW-DF2; 350 °C in RPBE. That rate is an upper bound, and the pressure can be several powers of ten off, so any etching, onset or end of growth there is unsure. Up to 400 °C the film is etched as MoO3 in only some functionals (350 °C in RPBE), so that may be their error. At 350 °C that gas's vapour pressure is about 1e-16 Pa in rev-vdW-DF2, 1e-20 Pa in r²SCAN+rVV10, 1e-17 Pa in optB88-vdW and 1e-5 Pa in RPBE. Near or below the simulated amounts of O*, DFT's layers rebuild the face or react, so their saturation is unsure, and a real face may go on reacting.", "rev-vdW-DF2": 0.0, "r²SCAN+rVV10": 0.0, "optB88-vdW": 0.0, "RPBE": 0.0}, {"member": "Mo(C6H6)2", "note": "With shared crowding, 0 K. The precursor's own deposition leaves 50 K of rev-vdW-DF2's window if its carbon can also become graphite with no barrier. At 350 °C rev-vdW-DF2 favours solid C after Mo(C6H6)2, by 0.58 eV an atom; and MoO2 after O2, by 1.55 eV an atom. The model keeps such atoms on top, for another dose to remove, so a real film may be less pure, or that solid. With O2 or O3 alone, all 12 checked published processes of Co, Cu, Ni and W gave oxides, which can't grow in these cycles, so the growth of metallic Mo is probably false. The precursor's carbon has no sink in the model's main runs, so any that stays shuts the face, and limits the growth by assumption. A lack of deposition by the precursor alone, or a window's upper end, is therefore no sign that it's stable. In the other limit, if its carbon can also become graphite with no barrier, which may be too easy, the precursor alone first goes on depositing at 250 °C in rev-vdW-DF2. Only bare C atoms and chains become graphite, so any other fragments can jam the face, and delay that by over 100 K. MoO3 leaves as fast as its vapour pressure in the model allows at 625 to 650 °C in rev-vdW-DF2; 350 °C in RPBE. That rate is an upper bound, and the pressure can be several powers of ten off, so any etching, onset or end of growth there is unsure. Up to 400 °C the film is etched as MoO3 in only some functionals (350 °C in RPBE), so that may be their error. At 350 °C that gas's vapour pressure is about 1e-16 Pa in rev-vdW-DF2, 1e-20 Pa in r²SCAN+rVV10, 1e-17 Pa in optB88-vdW and 1e-5 Pa in RPBE. Near or below the simulated amounts of O*, DFT's layers rebuild the face or react, so their saturation is unsure, and a real face may go on reacting.", "rev-vdW-DF2": 125.0, "r²SCAN+rVV10": 75.0, "optB88-vdW": 75.0, "RPBE": 0.0}, {"member": "Mo(CH2CHCH2)Cp(CO)2", "note": "With shared crowding, 0 K. The precursor's own deposition leaves 0 K of rev-vdW-DF2's window if its carbon can also become graphite with no barrier. At 350 °C rev-vdW-DF2 favours solid C after Mo(CH2CHCH2)Cp(CO)2, by 0.54 eV an atom; and MoO2 after O2, by 1.55 eV an atom. The model keeps such atoms on top, for another dose to remove, so a real film may be less pure, or that solid. With O2 or O3 alone, all 12 checked published processes of Co, Cu, Ni and W gave oxides, which can't grow in these cycles, so the growth of metallic Mo is probably false. As the precursor lands, a ligand already lets go of much of its hold on the metal, so its binding includes that, and its first barriers aren't those of the whole molecule. Whether a search finds such a form is partly chance, and can make similar precursors' binding differ by over 2 eV. The precursor's carbon has no sink in the model's main runs, so any that stays shuts the face, and limits the growth by assumption. A lack of deposition by the precursor alone, or a window's upper end, is therefore no sign that it's stable. In the other limit, if its carbon can also become graphite with no barrier, which may be too easy, the precursor alone first goes on depositing at 150 °C in rev-vdW-DF2. Only bare C atoms and chains become graphite, so any other fragments can jam the face, and delay that by over 100 K. MoO3 leaves as fast as its vapour pressure in the model allows at 625 to 650 °C in rev-vdW-DF2; 300 to 375 °C in RPBE. That rate is an upper bound, and the pressure can be several powers of ten off, so any etching, onset or end of growth there is unsure. Up to 400 °C the film is etched as MoO3 in only some functionals (375 to 400 °C in RPBE), so that may be their error. At 375 °C that gas's vapour pressure is about 1e-15 Pa in rev-vdW-DF2, 1e-18 Pa in r²SCAN+rVV10, 1e-16 Pa in optB88-vdW and 1e-4 Pa in RPBE. Near or below the simulated amounts of O*, DFT's layers rebuild the face or react, so their saturation is unsure, and a real face may go on reacting.", "rev-vdW-DF2": 125.0, "r²SCAN+rVV10": 75.0, "optB88-vdW": 75.0, "RPBE": 75.0}, {"member": "Mo(CO)6", "note": "With O2 or O3 alone, all 12 checked published processes of Co, Cu, Ni and W gave oxides, which can't grow in these cycles, so the growth of metallic Mo is probably false. At 175 to 200 °C in RPBE the deposit rises in step with the precursor's dose, though the precursor alone deposits almost nothing. That run has only the shared steps, and may crowd the precursor's own O, N or Si differently, so either result may be false. The precursor's carbon has no sink in the model's main runs, so any that stays shuts the face, and limits the growth by assumption. A lack of deposition by the precursor alone, or a window's upper end, is therefore no sign that it's stable. In the other limit, if its carbon can also become graphite with no barrier, which may be too easy, the precursor alone first goes on depositing at 100 °C in rev-vdW-DF2. Only bare C atoms and chains become graphite, so any other fragments can jam the face, and delay that by over 100 K. In r²SCAN+rVV10 the equations couldn't be integrated at some temperatures up to 400 °C, which count as giving no growth. MoO3 leaves as fast as its vapour pressure in the model allows at 625 to 650 °C in rev-vdW-DF2; 300 to 375 °C in RPBE. That rate is an upper bound, and the pressure can be several powers of ten off, so any etching, onset or end of growth there is unsure. Near or below the simulated amounts of O*, DFT's layers rebuild the face or react, so their saturation is unsure, and a real face may go on reacting.", "rev-vdW-DF2": 0.0, "r²SCAN+rVV10": 0.0, "optB88-vdW": 0.0, "RPBE": 0.0}, {"member": "Mo(N(CH3)2)4", "note": "With shared crowding, 0 K. The precursor's own deposition leaves 0 K of rev-vdW-DF2's window if its carbon can also become graphite with no barrier. At 375 °C rev-vdW-DF2 favours solid MoC after Mo(N(CH3)2)4, by 0.30 eV an atom; and MoO2 after O2, by 1.53 eV an atom. The model keeps such atoms on top, for another dose to remove, so a real film may be less pure, or that solid. With O2 or O3 alone, all 12 checked published processes of Co, Cu, Ni and W gave oxides, which can't grow in these cycles, so the growth of metallic Mo is probably false. The precursor's carbon has no sink in the model's main runs, so any that stays shuts the face, and limits the growth by assumption. A lack of deposition by the precursor alone, or a window's upper end, is therefore no sign that it's stable. In the other limit, if its carbon can also become graphite with no barrier, which may be too easy, the precursor alone first goes on depositing at 225 °C in rev-vdW-DF2. Only bare C atoms and chains become graphite, so any other fragments can jam the face, and delay that by over 100 K. MoO3 leaves as fast as its vapour pressure in the model allows at 625 to 650 °C in rev-vdW-DF2; 350 to 375 °C in RPBE. That rate is an upper bound, and the pressure can be several powers of ten off, so any etching, onset or end of growth there is unsure. Up to 400 °C the film is etched as MoO3 in only some functionals (350 to 400 °C in RPBE), so that may be their error. At 350 °C that gas's vapour pressure is about 1e-16 Pa in rev-vdW-DF2, 1e-20 Pa in r²SCAN+rVV10, 1e-17 Pa in optB88-vdW and 1e-5 Pa in RPBE. Near or below the simulated amounts of N* and O*, DFT's layers rebuild the face or react, so their saturation is unsure, and a real face may go on reacting.", "rev-vdW-DF2": 75.0, "r²SCAN+rVV10": 25.0, "RPBE": 0.0}, {"member": "Mo(PhEt)2", "note": "With shared crowding, 0 K. The precursor's own deposition leaves 0 K of rev-vdW-DF2's window if its carbon can also become graphite with no barrier. At 375 °C rev-vdW-DF2 favours solid MoC after Mo(PhEt)2, by 0.31 eV an atom; and MoO2 after O2, by 1.53 eV an atom. The model keeps such atoms on top, for another dose to remove, so a real film may be less pure, or that solid. With O2 or O3 alone, all 12 checked published processes of Co, Cu, Ni and W gave oxides, which can't grow in these cycles, so the growth of metallic Mo is probably false. At 275 °C in rev-vdW-DF2; 275 °C in optB88-vdW the deposit rises in step with the precursor's dose, though the precursor alone deposits almost nothing. That run has only the shared steps, and may crowd the precursor's own O, N or Si differently, so either result may be false. As the precursor lands, a ligand already lets go of much of its hold on the metal, so its binding includes that, and its first barriers aren't those of the whole molecule. Whether a search finds such a form is partly chance, and can make similar precursors' binding differ by over 2 eV. The precursor's carbon has no sink in the model's main runs, so any that stays shuts the face, and limits the growth by assumption. A lack of deposition by the precursor alone, or a window's upper end, is therefore no sign that it's stable. In the other limit, if its carbon can also become graphite with no barrier, which may be too easy, the precursor alone first goes on depositing at 50 °C in rev-vdW-DF2. Only bare C atoms and chains become graphite, so any other fragments can jam the face, and delay that by over 100 K. MoO3 leaves as fast as its vapour pressure in the model allows at 625 to 650 °C in rev-vdW-DF2; 350 °C in RPBE. That rate is an upper bound, and the pressure can be several powers of ten off, so any etching, onset or end of growth there is unsure. Growth counts as self-limited at 375 to 525 °C in rev-vdW-DF2; 375 to 575 °C in r²SCAN+rVV10; 400 to 525 °C in optB88-vdW, though it's unlimited at a lower temperature. Only thresholds tell the two apart, so it may still rise in step with the dose. Up to 400 °C the film is etched as MoO3 in only some functionals (350 °C in RPBE), so that may be their error. At 350 °C that gas's vapour pressure is about 1e-16 Pa in rev-vdW-DF2, 1e-20 Pa in r²SCAN+rVV10, 1e-17 Pa in optB88-vdW and 1e-5 Pa in RPBE. Near or below the simulated amounts of O*, DFT's layers rebuild the face or react, so their saturation is unsure, and a real face may go on reacting.", "optB88-vdW": 25.0, "RPBE": 0.0}, {"member": "MoCl4", "note": "MoO3 leaves as fast as its vapour pressure in the model allows at 650 °C in rev-vdW-DF2; 350 °C in RPBE. That rate is an upper bound, and the pressure can be several powers of ten off, so any etching, onset or end of growth there is unsure. Up to 400 °C the film is etched as MoO3 in only some functionals (350 °C in RPBE), so that may be their error. At 350 °C that gas's vapour pressure is about 1e-16 Pa in rev-vdW-DF2, 1e-20 Pa in r²SCAN+rVV10, 1e-17 Pa in optB88-vdW and 1e-5 Pa in RPBE. Near or below the simulated amounts of O*, DFT's layers rebuild the face or react, so their saturation is unsure, and a real face may go on reacting.", "rev-vdW-DF2": 0.0, "r²SCAN+rVV10": 0.0, "optB88-vdW": 0.0, "RPBE": 0.0}, {"member": "MoCl5", "note": "MoO3 leaves as fast as its vapour pressure in the model allows at 650 °C in rev-vdW-DF2; 350 °C in RPBE. That rate is an upper bound, and the pressure can be several powers of ten off, so any etching, onset or end of growth there is unsure. Up to 400 °C the film is etched as MoO3 in only some functionals (350 °C in RPBE), so that may be their error. At 350 °C that gas's vapour pressure is about 1e-16 Pa in rev-vdW-DF2, 1e-20 Pa in r²SCAN+rVV10, 1e-17 Pa in optB88-vdW and 1e-5 Pa in RPBE. Near or below the simulated amounts of O*, DFT's layers rebuild the face or react, so their saturation is unsure, and a real face may go on reacting.", "rev-vdW-DF2": 0.0, "r²SCAN+rVV10": 0.0, "optB88-vdW": 0.0, "RPBE": 0.0}, {"member": "MoCp(CO)2(NO)", "note": "With shared crowding, 0 K. The precursor's own deposition leaves 50 K of rev-vdW-DF2's window if its carbon can also become graphite with no barrier. At 375 °C rev-vdW-DF2 favours solid C after MoCp(CO)2(NO), by 0.74 eV an atom; and MoO2 after O2, by 1.53 eV an atom. The model keeps such atoms on top, for another dose to remove, so a real film may be less pure, or that solid. With O2 or O3 alone, all 12 checked published processes of Co, Cu, Ni and W gave oxides, which can't grow in these cycles, so the growth of metallic Mo is probably false. As the precursor lands, a ligand already lets go of much of its hold on the metal, so its binding includes that, and its first barriers aren't those of the whole molecule. Whether a search finds such a form is partly chance, and can make similar precursors' binding differ by over 2 eV. The precursor's carbon has no sink in the model's main runs, so any that stays shuts the face, and limits the growth by assumption. A lack of deposition by the precursor alone, or a window's upper end, is therefore no sign that it's stable. In the other limit, if its carbon can also become graphite with no barrier, which may be too easy, the precursor alone first goes on depositing at 300 °C in rev-vdW-DF2. Only bare C atoms and chains become graphite, so any other fragments can jam the face, and delay that by over 100 K. MoO3 leaves as fast as its vapour pressure in the model allows at 625 to 650 °C in rev-vdW-DF2; 350 to 375 °C in RPBE. That rate is an upper bound, and the pressure can be several powers of ten off, so any etching, onset or end of growth there is unsure. Up to 400 °C the film is etched as MoO3 in only some functionals (375 °C in RPBE), so that may be their error. At 375 °C that gas's vapour pressure is about 1e-15 Pa in rev-vdW-DF2, 1e-18 Pa in r²SCAN+rVV10, 1e-16 Pa in optB88-vdW and 1e-4 Pa in RPBE. Near or below the simulated amounts of O*, DFT's layers rebuild the face or react, so their saturation is unsure, and a real face may go on reacting.", "rev-vdW-DF2": 100.0, "optB88-vdW": 75.0, "RPBE": 0.0}, {"member": "MoH2Cp2", "note": "With shared crowding, 0 K. The precursor's own deposition leaves 0 K of rev-vdW-DF2's window if its carbon can also become graphite with no barrier. At 350 °C rev-vdW-DF2 favours solid C after MoH2Cp2, by 0.59 eV an atom; and MoO2 after O2, by 1.55 eV an atom. The model keeps such atoms on top, for another dose to remove, so a real film may be less pure, or that solid. With O2 or O3 alone, all 12 checked published processes of Co, Cu, Ni and W gave oxides, which can't grow in these cycles, so the growth of metallic Mo is probably false. As the precursor lands, a ligand already lets go of much of its hold on the metal, so its binding includes that, and its first barriers aren't those of the whole molecule. Whether a search finds such a form is partly chance, and can make similar precursors' binding differ by over 2 eV. The precursor's carbon has no sink in the model's main runs, so any that stays shuts the face, and limits the growth by assumption. A lack of deposition by the precursor alone, or a window's upper end, is therefore no sign that it's stable. In the other limit, if its carbon can also become graphite with no barrier, which may be too easy, the precursor alone first goes on depositing at 125 °C in rev-vdW-DF2. Only bare C atoms and chains become graphite, so any other fragments can jam the face, and delay that by over 100 K. MoO3 leaves as fast as its vapour pressure in the model allows at 625 to 650 °C in rev-vdW-DF2; 350 to 375 °C in RPBE. That rate is an upper bound, and the pressure can be several powers of ten off, so any etching, onset or end of growth there is unsure. Up to 400 °C the film is etched as MoO3 in only some functionals (350 to 400 °C in RPBE), so that may be their error. At 350 °C that gas's vapour pressure is about 1e-16 Pa in rev-vdW-DF2, 1e-20 Pa in r²SCAN+rVV10, 1e-17 Pa in optB88-vdW and 1e-5 Pa in RPBE. Near or below the simulated amounts of O*, DFT's layers rebuild the face or react, so their saturation is unsure, and a real face may go on reacting.", "rev-vdW-DF2": 125.0, "r²SCAN+rVV10": 75.0, "optB88-vdW": 100.0, "RPBE": 0.0}, {"member": "MoO2(acac)2", "note": "With O2 or O3 alone, all 12 checked published processes of Co, Cu, Ni and W gave oxides, which can't grow in these cycles, so the growth of metallic Mo is probably false. As the precursor lands, a ligand already lets go of much of its hold on the metal, so its binding includes that, and its first barriers aren't those of the whole molecule. Whether a search finds such a form is partly chance, and can make similar precursors' binding differ by over 2 eV. The precursor's carbon has no sink in the model's main runs, so any that stays shuts the face, and limits the growth by assumption. A lack of deposition by the precursor alone, or a window's upper end, is therefore no sign that it's stable. In the other limit, if its carbon can also become graphite with no barrier, which may be too easy, the precursor alone first goes on depositing at 475 °C in rev-vdW-DF2. Only bare C atoms and chains become graphite, so any other fragments can jam the face, and delay that by over 100 K. MoO2 or MoO3 leaves as fast as its vapour pressure in the model allows at 650 °C in rev-vdW-DF2; 350 to 375 and 625 to 650 °C in RPBE. That rate is an upper bound, and the pressure can be several powers of ten off, so any etching, onset or end of growth there is unsure. Up to 400 °C the film is etched as MoO3 in only some functionals (350 to 400 °C in RPBE), so that may be their error. At 350 °C that gas's vapour pressure is about 1e-16 Pa in rev-vdW-DF2, 1e-20 Pa in r²SCAN+rVV10, 1e-17 Pa in optB88-vdW and 1e-5 Pa in RPBE. Near or below the simulated amounts of O*, DFT's layers rebuild the face or react, so their saturation is unsure, and a real face may go on reacting.", "rev-vdW-DF2": 0.0, "r²SCAN+rVV10": 0.0, "optB88-vdW": 0.0, "RPBE": 0.0}, {"member": "MoO2Br2", "note": "MoO2 or MoO2Br or MoO3 leaves as fast as its vapour pressure in the model allows at 625 to 650 °C in rev-vdW-DF2; 525 to 550 °C in r²SCAN+rVV10; 500 to 525 °C in optB88-vdW; 350 to 375 and 625 to 650 °C in RPBE. That rate is an upper bound, and the pressure can be several powers of ten off, so any etching, onset or end of growth there is unsure. Up to 400 °C the film is etched as MoO3 in only some functionals (350 to 400 °C in RPBE), so that may be their error. At 350 °C that gas's vapour pressure is about 1e-16 Pa in rev-vdW-DF2, 1e-20 Pa in r²SCAN+rVV10, 1e-17 Pa in optB88-vdW and 1e-5 Pa in RPBE. In rev-vdW-DF2 at 300 to 650 °C the cycles leave over 1.5 units of adsorbed oxide on each nm². Its crowding is from DFT's layers, which from 5 or 6 units a nm² are two storeys of linked oxide, so a real face may go on oxidising. Those curves are unsure among O*, and any oxyhalides keep their footprints. Near or below the simulated amounts of O*, DFT's layers rebuild the face or react, so their saturation is unsure, and a real face may go on reacting.", "rev-vdW-DF2": 0.0, "r²SCAN+rVV10": 0.0, "optB88-vdW": 0.0, "RPBE": 0.0}, {"member": "MoO2Cl2", "note": "MoO2 or MoO2Cl or MoO3 leaves as fast as its vapour pressure in the model allows at 625 to 650 °C in rev-vdW-DF2; 500 °C in r²SCAN+rVV10; 350 to 375 and 625 to 650 °C in RPBE. That rate is an upper bound, and the pressure can be several powers of ten off, so any etching, onset or end of growth there is unsure. Up to 400 °C the film is etched as MoO3 in only some functionals (350 to 400 °C in RPBE), so that may be their error. At 350 °C that gas's vapour pressure is about 1e-16 Pa in rev-vdW-DF2, 1e-20 Pa in r²SCAN+rVV10, 1e-17 Pa in optB88-vdW and 1e-5 Pa in RPBE. In rev-vdW-DF2 at 275 to 300 and 375 to 650 °C the cycles leave over 1.5 units of adsorbed oxide on each nm². Its crowding is from DFT's layers, which from 5 or 6 units a nm² are two storeys of linked oxide, so a real face may go on oxidising. Those curves are unsure among O*, and any oxyhalides keep their footprints. Near or below the simulated amounts of O*, DFT's layers rebuild the face or react, so their saturation is unsure, and a real face may go on reacting.", "rev-vdW-DF2": 0.0, "r²SCAN+rVV10": 0.0, "optB88-vdW": 0.0, "RPBE": 0.0}, {"member": "MoO2I2", "note": "MoO2 or MoO2I or MoO3 leaves as fast as its vapour pressure in the model allows at 550 and 625 to 650 °C in rev-vdW-DF2; 550 to 650 °C in optB88-vdW; 350 to 375 and 625 to 650 °C in RPBE. That rate is an upper bound, and the pressure can be several powers of ten off, so any etching, onset or end of growth there is unsure. In rev-vdW-DF2 MoO2I2's dose is over 10,000 times its vapour pressure at 50 to 75 °C, so it would probably just condense there. The model doesn't let it, so any growth there may be false. Up to 400 °C the film is etched as MoO3 in only some functionals (350 to 400 °C in RPBE), so that may be their error. At 350 °C that gas's vapour pressure is about 1e-16 Pa in rev-vdW-DF2, 1e-20 Pa in r²SCAN+rVV10, 1e-17 Pa in optB88-vdW and 1e-5 Pa in RPBE. In rev-vdW-DF2 at 325 to 650 °C the cycles leave over 1.5 units of adsorbed oxide on each nm². Its crowding is from DFT's layers, which from 5 or 6 units a nm² are two storeys of linked oxide, so a real face may go on oxidising. Those curves are unsure among O*, and any oxyhalides keep their footprints. Near or below the simulated amounts of O*, DFT's layers rebuild the face or react, so their saturation is unsure, and a real face may go on reacting.", "rev-vdW-DF2": 0.0, "r²SCAN+rVV10": 0.0, "optB88-vdW": 0.0, "RPBE": 0.0}, {"member": "MoOCl4", "note": "MoO2 or MoO3 leaves as fast as its vapour pressure in the model allows at 625 to 650 °C in rev-vdW-DF2; 350 to 375 and 625 to 650 °C in RPBE. That rate is an upper bound, and the pressure can be several powers of ten off, so any etching, onset or end of growth there is unsure. At 375 °C in RPBE the cycles don't settle, but swing, and their mean is given. Such swings need the model's uniform layer, and may not be real. Up to 400 °C the film is etched as MoO3 in only some functionals (350 °C in RPBE), so that may be their error. At 350 °C that gas's vapour pressure is about 1e-16 Pa in rev-vdW-DF2, 1e-20 Pa in r²SCAN+rVV10, 1e-17 Pa in optB88-vdW and 1e-5 Pa in RPBE. Up to 400 °C the film is etched as MoCl4 in only some functionals (375 to 400 °C in RPBE), so that may be their error. In rev-vdW-DF2 at 400 to 650 °C the cycles leave over 1.5 units of adsorbed oxide on each nm². Its crowding is from DFT's layers, which from 5 or 6 units a nm² are two storeys of linked oxide, so a real face may go on oxidising. Those curves are unsure among O*, and any oxyhalides keep their footprints. Near or below the simulated amounts of O*, DFT's layers rebuild the face or react, so their saturation is unsure, and a real face may go on reacting.", "rev-vdW-DF2": 0.0, "r²SCAN+rVV10": 0.0, "optB88-vdW": 0.0, "RPBE": 0.0}]}]}